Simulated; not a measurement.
{"series": "Thermal ALD on Rh(111) with O2 and then CH3OH", "what_changes": "the metal's precursor", "about": "These values are gathered from the members' own records, and the series may have further members that aren't given here. A pair of members is compared in the methods that have both. The methods disagree on it if two put it in opposite orders, each by more than any stated margin, and it's otherwise too close to tell if one is within that margin. Signs are counted likewise. A percentage is null where the mean size is within the margin. Agreement between methods doesn't show that they're right.", "quantities": [{"quantity": "the lowest temperature at which the film grows, limited or not, in K", "methods_and_checks": ["Our own mean-field simulations of thermal ALD on one face of the film, every 25 °C from 50 to 650 °C, with rate constants from plane-wave DFT: rev-vdW-DF2's structures and vibrations, and each functional's single points. The model has only the film's own surface and buries free carbon only where a quantity says so, so it can miss the decomposition that ends a real window. It assumes that by-products never return, so that an uphill cycle can run, that a dose of Si or B limits itself, and that just one layer of a compound film can react in a cycle, and mixes freely. It also assumes that H and a co-reactant's own species don't crowd the precursor's, though in DFT's layers they do. Many windows rest on that, so a note gives rev-vdW-DF2's value with shared crowding where it differs. Each cycle has its own list of steps, whose choice can change a carbon-bearing precursor's growth hundreds of times, and decide whether there is any. A full layer can jam, since a step's products need their whole size in it, which can give a false lack of growth. Growth counts as the film's where it's near its composition, the precursor doesn't go on depositing with its residues, and no one foreign solid stays favoured, with over one atom a nm² of its foreign elements on the face, through all the doses (in unlimited growth, the precursor's) of the last cycle, or of most of the last ones where they swing. One usually is after some dose, so a real film may be impure. Growth doesn't count as self-limited where a longer dose of the precursor, or of a co-reactant with Al or Zn, was found to raise the deposit steeply, to several layers. All four functionals put every checked deposition from a halide, a carbonyl or RuO4 too far uphill, by about half of its enthalpy's mean size, so a lack of growth, or etching, may be false even where they agree. This model missed our pass mark against published processes (70% of each outcome right, and temperatures within 50 K, better than guessing their median and 75% in order). So did an earlier version, whose cases guided its changes. It ran at its own doses, on flat faces, and is fitted to no case, but wasn't built blind to any. Growth counted, self-limited or not, at any temperature that the paper tried, unless one foreign solid stayed favoured. The figures are rev-vdW-DF2's. Its new cases are too few for a pass. Of 6 processes that grew the metal, it grew it in 3, but all of those are just old cases with one more dose. In 6 that grew an oxide or a nitride, it grew no metal, but nothing else either. For 7 precursors, its temperatures of decomposition were a mean 219 K from the published ones (42% of the absolute temperature; +162 K with its sign), or 120 K (23%; +40 K) if their carbon can become graphite, against 85 K for guessing their median. Many of the published ones are only upper bounds, and one is disputed. On the old cases, which are no test of the changes, it grew the metal in 19 of the 24 that did (RPBE in 4, and rev-vdW-DF2 in 2 if every adsorbate crowds every other), and wrongly in 3 of the 11 that didn't. It was off by 78 K (16%; +58 K) in 18 lowest reported temperatures of growth, against 47 K for guessing, and by 267 K (50%; +255 K) in 8 of decomposition, or 126 K (24%; +37 K) with graphite, against 86 K. Temperatures outside 50 to 650 °C count as those ends, and without graphite 9 of the 15 precursors didn't decompose below 650 °C. Most of the processes that grew the metal burn the ligands of Ru, Rh or Ir, and none confirms the model's growth from a chloride, or of a silicide or an aluminide. The model also missed our pass mark on published processes for Co, Cu, Ni, Pt, W and four nitrides, with no silicide or aluminide among them. They were listed beforehand, but the model was then changed after runs on closely related cycles, and a few weren't calculated. In rev-vdW-DF2 it grew the metal in 13 of 15 that did (7 if every adsorbate crowds every other, and 4 in RPBE), though two of those were only a Cu precursor's own decomposition. The count stayed at 13 until more of nitrogen's steps were added, which made it 14, but that came after these results had been seen, so the gain is no test. It grew the metal in just 2 of 12 more that had been set aside as poorer tests. It grew a conducting nitride in 2 of 10 that did, and only from 450 °C. Of 28 that gave an oxide, another nitride or nothing, it wrongly grew the conductor in 11 (4 with that crowding), and nothing in 14. With O₂ or O₃ as the only co-reactant, all 12 processes of Co, Cu, Ni and W really gave oxides, but it gave the metal in 7. It was off by a mean 122 K (23% of the absolute temperature; +89 K with its sign) in 11 lowest reported temperatures of growth, most of all on the nitrides, against 79 K for guessing their median. In 11 temperatures of decomposition, many only bounds and none on Cu or Ni, it was off by 264 K (51%; +264 K), or 135 K (26%; +84 K) with graphite, against 66 K. Those figures count as 650 °C the 2 that didn't grow below that, and the 7 that didn't decompose (1 with graphite)."], "members": [{"member": "Rh(C2H4)2(acac)", "note": "None up to 923 K in RPBE. With shared crowding, 698 K. The cycles already deposit from 348 K in rev-vdW-DF2 (solid C), 373 K in r²SCAN+rVV10 (solid C) and 348 K in optB88-vdW (solid C), and only the favouring of that solid keeps this from counting. How much of it would form wasn't calculated. At 250 °C rev-vdW-DF2 favours solid C after Rh(C2H4)2(acac), by 1.01 eV an atom; and RhO2 after O2, by 0.38 eV an atom; and C after CH3OH, by 0.21 eV an atom. The model keeps such atoms on top, for another dose to remove, so a real film may be less pure, or that solid. Its outcome depends on steps whose tops weren't found. The precursor's carbon has no sink in the model's main runs, so any that stays shuts the face, and limits the growth by assumption. A lack of deposition by the precursor alone, or a window's upper end, is therefore no sign that it's stable. In the other limit, if its carbon can also become graphite with no barrier, which may be too easy, the precursor alone first goes on depositing at 150 °C in rev-vdW-DF2. RhO2 leaves as fast as its vapour pressure in the model allows at 350 to 400 °C in RPBE. That rate is an upper bound, and the pressure can be several powers of ten off, so any etching, onset or end of growth there is unsure. Up to 400 °C the film is etched as RhO2 in only some functionals (375 to 400 °C in RPBE), so that may be their error. At 375 °C that gas's vapour pressure is about 1e-17 Pa in rev-vdW-DF2, 1e-23 Pa in r²SCAN+rVV10, 1e-18 Pa in optB88-vdW and 1e-5 Pa in RPBE.", "rev-vdW-DF2": 373.0, "r²SCAN+rVV10": 498.0, "optB88-vdW": 373.0}, {"member": "Rh(C2H4)2Cp", "note": "None up to 923 K in RPBE. With shared crowding, 673 K. The cycles already deposit from 373 K in rev-vdW-DF2 (solid C), 423 K in r²SCAN+rVV10 (solid C) and 373 K in optB88-vdW (solid C), and only the favouring of that solid keeps this from counting. How much of it would form wasn't calculated. At 275 °C rev-vdW-DF2 favours solid C after Rh(C2H4)2Cp, by 0.77 eV an atom; and RhO2 after O2, by 0.39 eV an atom; and C after CH3OH, by 0.21 eV an atom. The model keeps such atoms on top, for another dose to remove, so a real film may be less pure, or that solid. Its outcome depends on steps whose tops weren't found. The precursor's carbon has no sink in the model's main runs, so any that stays shuts the face, and limits the growth by assumption. A lack of deposition by the precursor alone, or a window's upper end, is therefore no sign that it's stable. In the other limit, if its carbon can also become graphite with no barrier, which may be too easy, the precursor alone first goes on depositing at 350 °C in rev-vdW-DF2. RhO2 leaves as fast as its vapour pressure in the model allows at 350 to 400 °C in RPBE. That rate is an upper bound, and the pressure can be several powers of ten off, so any etching, onset or end of growth there is unsure. Up to 400 °C the film is etched as RhO2 in only some functionals (375 to 400 °C in RPBE), so that may be their error. At 375 °C that gas's vapour pressure is about 1e-17 Pa in rev-vdW-DF2, 1e-23 Pa in r²SCAN+rVV10, 1e-18 Pa in optB88-vdW and 1e-5 Pa in RPBE.", "rev-vdW-DF2": 398.0, "r²SCAN+rVV10": 498.0, "optB88-vdW": 398.0}, {"member": "Rh(CH2CHCH2)(CO)2", "note": "None up to 923 K in RPBE. With shared crowding, none. The cycles already deposit from 398 K in rev-vdW-DF2 (solid C), 448 K in r²SCAN+rVV10 (solid C) and 448 K in RPBE (solid C), and only the favouring of that solid keeps this from counting. How much of it would form wasn't calculated. At 225 °C rev-vdW-DF2 favours solid C after Rh(CH2CHCH2)(CO)2, by 1.21 eV an atom; and RhO2 after O2, by 0.38 eV an atom; and C after CH3OH, by 0.20 eV an atom. The model keeps such atoms on top, for another dose to remove, so a real film may be less pure, or that solid. The precursor's carbon has no sink in the model's main runs, so any that stays shuts the face, and limits the growth by assumption. A lack of deposition by the precursor alone, or a window's upper end, is therefore no sign that it's stable. RhO2 leaves as fast as its vapour pressure in the model allows at 350 to 400 °C in RPBE. That rate is an upper bound, and the pressure can be several powers of ten off, so any etching, onset or end of growth there is unsure. At 150 °C in rev-vdW-DF2; 150 °C in optB88-vdW the cycles don't settle, but swing, and their mean is given. Such swings need the model's uniform layer, and may not be real.", "rev-vdW-DF2": 448.0, "r²SCAN+rVV10": 498.0, "optB88-vdW": 423.0}, {"member": "Rh(CH2CHCH2)3", "note": "With shared crowding, 698 K. The cycles already deposit from 448 K in r²SCAN+rVV10 (solid C) and 448 K in RPBE (solid C), and only the favouring of that solid keeps this from counting. How much of it would form wasn't calculated. At 275 °C rev-vdW-DF2 favours solid C after Rh(CH2CHCH2)3, by 1.17 eV an atom; and RhO2 after O2, by 0.39 eV an atom; and C after CH3OH, by 0.21 eV an atom. The model keeps such atoms on top, for another dose to remove, so a real film may be less pure, or that solid. Its outcome depends on steps whose tops weren't found. As the precursor lands, a ligand already lets go of much of its hold on the metal, so its binding includes that, and its first barriers aren't those of the whole molecule. Whether a search finds such a form is partly chance, and can make similar precursors' binding differ by over 2 eV. The precursor's carbon has no sink in the model's main runs, so any that stays shuts the face, and limits the growth by assumption. A lack of deposition by the precursor alone, or a window's upper end, is therefore no sign that it's stable. In the other limit, if its carbon can also become graphite with no barrier, which may be too easy, the precursor alone first goes on depositing at 175 °C in rev-vdW-DF2. RhO2 leaves as fast as its vapour pressure in the model allows at 350 to 400 °C in RPBE. That rate is an upper bound, and the pressure can be several powers of ten off, so any etching, onset or end of growth there is unsure. At 150 °C in optB88-vdW the cycles don't settle, but swing, and their mean is given. Such swings need the model's uniform layer, and may not be real. Up to 400 °C the film is etched as RhO2 in only some functionals (400 °C in RPBE), so that may be their error. At 400 °C that gas's vapour pressure is about 1e-16 Pa in rev-vdW-DF2, 1e-21 Pa in r²SCAN+rVV10, 1e-17 Pa in optB88-vdW and 1e-4 Pa in RPBE.", "rev-vdW-DF2": 423.0, "r²SCAN+rVV10": 498.0, "optB88-vdW": 423.0, "RPBE": 498.0}, {"member": "Rh(CH2CHCHCH2)Cp", "note": "With shared crowding, 673 K. The cycles already deposit from 373 K in rev-vdW-DF2 (solid C), 448 K in r²SCAN+rVV10 (solid C), 423 K in optB88-vdW (solid C) and 448 K in RPBE (solid C), and only the favouring of that solid keeps this from counting. How much of it would form wasn't calculated. At 300 °C rev-vdW-DF2 favours solid C after Rh(CH2CHCHCH2)Cp, by 0.96 eV an atom; and RhO2 after O2, by 0.40 eV an atom; and C after CH3OH, by 0.21 eV an atom. The model keeps such atoms on top, for another dose to remove, so a real film may be less pure, or that solid. As the precursor lands, a ligand already lets go of much of its hold on the metal, so its binding includes that, and its first barriers aren't those of the whole molecule. Whether a search finds such a form is partly chance, and can make similar precursors' binding differ by over 2 eV. The precursor's carbon has no sink in the model's main runs, so any that stays shuts the face, and limits the growth by assumption. A lack of deposition by the precursor alone, or a window's upper end, is therefore no sign that it's stable. In the other limit, if its carbon can also become graphite with no barrier, which may be too easy, the precursor alone first goes on depositing at 450 °C in rev-vdW-DF2. RhO2 leaves as fast as its vapour pressure in the model allows at 350 to 400 °C in RPBE. That rate is an upper bound, and the pressure can be several powers of ten off, so any etching, onset or end of growth there is unsure.", "rev-vdW-DF2": 448.0, "r²SCAN+rVV10": 498.0, "optB88-vdW": 498.0, "RPBE": 498.0}, {"member": "Rh(EtCp)(CO)2", "note": "None up to 923 K in RPBE. With shared crowding, 698 K. The cycles already deposit from 423 K in rev-vdW-DF2 (solid C), 473 K in r²SCAN+rVV10 (solid C), 423 K in optB88-vdW (solid C) and 423 K in RPBE (solid C), and only the favouring of that solid keeps this from counting. How much of it would form wasn't calculated. At 300 °C rev-vdW-DF2 favours solid C after Rh(EtCp)(CO)2, by 0.93 eV an atom; and RhO2 after O2, by 0.40 eV an atom; and C after CH3OH, by 0.21 eV an atom. The model keeps such atoms on top, for another dose to remove, so a real film may be less pure, or that solid. The precursor's carbon has no sink in the model's main runs, so any that stays shuts the face, and limits the growth by assumption. A lack of deposition by the precursor alone, or a window's upper end, is therefore no sign that it's stable. In the other limit, if its carbon can also become graphite with no barrier, which may be too easy, the precursor alone first goes on depositing at 325 °C in rev-vdW-DF2. RhO2 leaves as fast as its vapour pressure in the model allows at 350 to 400 °C in RPBE. That rate is an upper bound, and the pressure can be several powers of ten off, so any etching, onset or end of growth there is unsure.", "rev-vdW-DF2": 448.0, "r²SCAN+rVV10": 498.0, "optB88-vdW": 448.0}, {"member": "Rh(EtCp)(chd)", "note": "None up to 923 K in RPBE. With shared crowding, 723 K. The cycles already deposit from 473 K in r²SCAN+rVV10 (solid C) and 398 K in optB88-vdW (solid C), and only the favouring of that solid keeps this from counting. How much of it would form wasn't calculated. At 275 °C rev-vdW-DF2 favours solid C after Rh(EtCp)(chd), by 0.68 eV an atom; and RhO2 after O2, by 0.39 eV an atom; and C after CH3OH, by 0.21 eV an atom. The model keeps such atoms on top, for another dose to remove, so a real film may be less pure, or that solid. The precursor's carbon has no sink in the model's main runs, so any that stays shuts the face, and limits the growth by assumption. A lack of deposition by the precursor alone, or a window's upper end, is therefore no sign that it's stable. In the other limit, if its carbon can also become graphite with no barrier, which may be too easy, the precursor alone first goes on depositing at 325 °C in rev-vdW-DF2. RhO2 leaves as fast as its vapour pressure in the model allows at 350 to 400 °C in RPBE. That rate is an upper bound, and the pressure can be several powers of ten off, so any etching, onset or end of growth there is unsure. Up to 400 °C the film is etched as RhO2 in only some functionals (375 to 400 °C in RPBE), so that may be their error. At 375 °C that gas's vapour pressure is about 1e-17 Pa in rev-vdW-DF2, 1e-23 Pa in r²SCAN+rVV10, 1e-18 Pa in optB88-vdW and 1e-5 Pa in RPBE.", "rev-vdW-DF2": 423.0, "r²SCAN+rVV10": 498.0, "optB88-vdW": 423.0}, {"member": "Rh(EtCp)(cod)", "note": "None up to 923 K in RPBE. With shared crowding, 698 K. The cycles already deposit from 423 K in rev-vdW-DF2 (solid C) and 473 K in r²SCAN+rVV10 (solid C), and only the favouring of that solid keeps this from counting. How much of it would form wasn't calculated. At 300 °C rev-vdW-DF2 favours solid C after Rh(EtCp)(cod), by 0.74 eV an atom; and RhO2 after O2, by 0.40 eV an atom; and C after CH3OH, by 0.21 eV an atom. The model keeps such atoms on top, for another dose to remove, so a real film may be less pure, or that solid. The precursor's carbon has no sink in the model's main runs, so any that stays shuts the face, and limits the growth by assumption. A lack of deposition by the precursor alone, or a window's upper end, is therefore no sign that it's stable. In the other limit, if its carbon can also become graphite with no barrier, which may be too easy, the precursor alone first goes on depositing at 325 °C in rev-vdW-DF2. RhO2 leaves as fast as its vapour pressure in the model allows at 350 to 400 °C in RPBE. That rate is an upper bound, and the pressure can be several powers of ten off, so any etching, onset or end of growth there is unsure. Up to 400 °C the film is etched as RhO2 in only some functionals (375 to 400 °C in RPBE), so that may be their error. At 375 °C that gas's vapour pressure is about 1e-17 Pa in rev-vdW-DF2, 1e-23 Pa in r²SCAN+rVV10, 1e-18 Pa in optB88-vdW and 1e-5 Pa in RPBE.", "rev-vdW-DF2": 448.0, "r²SCAN+rVV10": 498.0, "optB88-vdW": 423.0}, {"member": "Rh(Me-amd)(CO)2", "note": "None up to 923 K in optB88-vdW. With shared crowding, none. The cycles already deposit from 423 K in r²SCAN+rVV10 (solid C), 548 K in optB88-vdW (solid C) and 373 K in RPBE (solid C), and only the favouring of that solid keeps this from counting. How much of it would form wasn't calculated. At 275 °C rev-vdW-DF2 favours solid C after Rh(Me-amd)(CO)2, by 0.72 eV an atom; and RhO2 after O2, by 0.38 eV an atom; and C after CH3OH, by 0.48 eV an atom. The model keeps such atoms on top, for another dose to remove, so a real film may be less pure, or that solid. At 325 °C in RPBE the deposit rises in step with the precursor's dose, though the precursor alone deposits almost nothing. That run has only the shared steps, and may crowd the precursor's own O, N or Si differently, so either result may be false. The precursor's carbon has no sink in the model's main runs, so any that stays shuts the face, and limits the growth by assumption. A lack of deposition by the precursor alone, or a window's upper end, is therefore no sign that it's stable. In the other limit, if its carbon can also become graphite with no barrier, which may be too easy, the precursor alone first goes on depositing at 275 °C in rev-vdW-DF2. RhO2 leaves as fast as its vapour pressure in the model allows at 350 to 400 °C in RPBE. That rate is an upper bound, and the pressure can be several powers of ten off, so any etching, onset or end of growth there is unsure. Growth counts as self-limited at 225 and 275 to 300 °C in RPBE, though it's unlimited at a lower temperature. Only thresholds tell the two apart, so it may still rise in step with the dose. At 275 and 325 °C in r²SCAN+rVV10; 275 to 300 °C in optB88-vdW the cycles don't settle, but swing, and their mean is given. Such swings need the model's uniform layer, and may not be real.", "rev-vdW-DF2": 548.0, "r²SCAN+rVV10": 573.0, "RPBE": 548.0}, {"member": "Rh(MeCp)(chd)", "note": "None up to 923 K in RPBE. With shared crowding, 673 K. The cycles already deposit from 373 K in rev-vdW-DF2 (solid C) and 423 K in r²SCAN+rVV10 (solid C), and only the favouring of that solid keeps this from counting. How much of it would form wasn't calculated. At 275 °C rev-vdW-DF2 favours solid C after Rh(MeCp)(chd), by 0.98 eV an atom; and RhO2 after O2, by 0.39 eV an atom; and C after CH3OH, by 0.21 eV an atom. The model keeps such atoms on top, for another dose to remove, so a real film may be less pure, or that solid. The precursor's carbon has no sink in the model's main runs, so any that stays shuts the face, and limits the growth by assumption. A lack of deposition by the precursor alone, or a window's upper end, is therefore no sign that it's stable. In the other limit, if its carbon can also become graphite with no barrier, which may be too easy, the precursor alone first goes on depositing at 375 °C in rev-vdW-DF2. RhO2 leaves as fast as its vapour pressure in the model allows at 350 to 400 °C in RPBE. That rate is an upper bound, and the pressure can be several powers of ten off, so any etching, onset or end of growth there is unsure. Up to 400 °C the film is etched as RhO2 in only some functionals (375 to 400 °C in RPBE), so that may be their error. At 375 °C that gas's vapour pressure is about 1e-17 Pa in rev-vdW-DF2, 1e-23 Pa in r²SCAN+rVV10, 1e-18 Pa in optB88-vdW and 1e-5 Pa in RPBE.", "rev-vdW-DF2": 423.0, "r²SCAN+rVV10": 498.0, "optB88-vdW": 423.0}, {"member": "Rh(acac)(CO)2", "note": "With shared crowding, none. The cycles already deposit from 348 K in rev-vdW-DF2 (solid C), 373 K in r²SCAN+rVV10 (solid C), 348 K in optB88-vdW (solid C) and 448 K in RPBE (solid C), and only the favouring of that solid keeps this from counting. How much of it would form wasn't calculated. The model keeps such atoms on top, for another dose to remove, so a real film may be less pure, or that solid. Its outcome depends on steps whose tops weren't found. The precursor's carbon has no sink in the model's main runs, so any that stays shuts the face, and limits the growth by assumption. A lack of deposition by the precursor alone, or a window's upper end, is therefore no sign that it's stable. In the other limit, if its carbon can also become graphite with no barrier, which may be too easy, the precursor alone first goes on depositing at 150 °C in rev-vdW-DF2. RhO2 leaves as fast as its vapour pressure in the model allows at 350 to 400 °C in RPBE. That rate is an upper bound, and the pressure can be several powers of ten off, so any etching, onset or end of growth there is unsure.", "rev-vdW-DF2": 373.0, "r²SCAN+rVV10": 498.0, "optB88-vdW": 398.0, "RPBE": 498.0}, {"member": "Rh(acac)(cod)", "note": "None up to 923 K in RPBE. With shared crowding, 698 K. The cycles already deposit from 423 K in rev-vdW-DF2 (solid C), 448 K in r²SCAN+rVV10 (solid C) and 423 K in optB88-vdW (solid C), and only the favouring of that solid keeps this from counting. How much of it would form wasn't calculated. At 300 °C rev-vdW-DF2 favours solid C after Rh(acac)(cod), by 0.82 eV an atom; and RhO2 after O2, by 0.40 eV an atom; and C after CH3OH, by 0.21 eV an atom. The model keeps such atoms on top, for another dose to remove, so a real film may be less pure, or that solid. The precursor's carbon has no sink in the model's main runs, so any that stays shuts the face, and limits the growth by assumption. A lack of deposition by the precursor alone, or a window's upper end, is therefore no sign that it's stable. In the other limit, if its carbon can also become graphite with no barrier, which may be too easy, the precursor alone first goes on depositing at 375 °C in rev-vdW-DF2. RhO2 leaves as fast as its vapour pressure in the model allows at 350 to 400 °C in RPBE. That rate is an upper bound, and the pressure can be several powers of ten off, so any etching, onset or end of growth there is unsure. Up to 400 °C the film is etched as RhO2 in only some functionals (375 to 400 °C in RPBE), so that may be their error. At 375 °C that gas's vapour pressure is about 1e-17 Pa in rev-vdW-DF2, 1e-23 Pa in r²SCAN+rVV10, 1e-18 Pa in optB88-vdW and 1e-5 Pa in RPBE.", "rev-vdW-DF2": 448.0, "r²SCAN+rVV10": 498.0, "optB88-vdW": 448.0}, {"member": "Rh(acac)3", "note": "None up to 923 K in RPBE. With shared crowding, 723 K. At 325 °C rev-vdW-DF2 favours solid C after Rh(acac)3, by 0.90 eV an atom; and RhO2 after O2, by 0.40 eV an atom; and C after CH3OH, by 0.22 eV an atom. The model keeps such atoms on top, for another dose to remove, so a real film may be less pure, or that solid. The precursor's carbon has no sink in the model's main runs, so any that stays shuts the face, and limits the growth by assumption. A lack of deposition by the precursor alone, or a window's upper end, is therefore no sign that it's stable. In the other limit, if its carbon can also become graphite with no barrier, which may be too easy, the precursor alone first goes on depositing at 225 °C in rev-vdW-DF2. RhO2 leaves as fast as its vapour pressure in the model allows at 350 to 400 °C in RPBE. That rate is an upper bound, and the pressure can be several powers of ten off, so any etching, onset or end of growth there is unsure. Up to 400 °C the film is etched as RhO2 in only some functionals (375 to 400 °C in RPBE), so that may be their error. At 375 °C that gas's vapour pressure is about 1e-17 Pa in rev-vdW-DF2, 1e-23 Pa in r²SCAN+rVV10, 1e-18 Pa in optB88-vdW and 1e-5 Pa in RPBE.", "rev-vdW-DF2": 498.0, "r²SCAN+rVV10": 498.0, "optB88-vdW": 473.0}, {"member": "Rh(cod)Cp", "note": "None up to 923 K in RPBE. With shared crowding, 698 K. The cycles already deposit from 448 K in r²SCAN+rVV10 (solid C) and 423 K in optB88-vdW (solid C), and only the favouring of that solid keeps this from counting. How much of it would form wasn't calculated. At 300 °C rev-vdW-DF2 favours solid C after Rh(cod)Cp, by 0.90 eV an atom; and RhO2 after O2, by 0.40 eV an atom; and C after CH3OH, by 0.21 eV an atom. The model keeps such atoms on top, for another dose to remove, so a real film may be less pure, or that solid. The precursor's carbon has no sink in the model's main runs, so any that stays shuts the face, and limits the growth by assumption. A lack of deposition by the precursor alone, or a window's upper end, is therefore no sign that it's stable. In the other limit, if its carbon can also become graphite with no barrier, which may be too easy, the precursor alone first goes on depositing at 375 °C in rev-vdW-DF2. RhO2 leaves as fast as its vapour pressure in the model allows at 350 to 400 °C in RPBE. That rate is an upper bound, and the pressure can be several powers of ten off, so any etching, onset or end of growth there is unsure. Up to 400 °C the film is etched as RhO2 in only some functionals (375 to 400 °C in RPBE), so that may be their error. At 375 °C that gas's vapour pressure is about 1e-17 Pa in rev-vdW-DF2, 1e-23 Pa in r²SCAN+rVV10, 1e-18 Pa in optB88-vdW and 1e-5 Pa in RPBE.", "rev-vdW-DF2": 448.0, "r²SCAN+rVV10": 498.0, "optB88-vdW": 473.0}, {"member": "Rh(hfac)(CO)2", "note": "None up to 923 K in RPBE. With shared crowding, 698 K. The cycles already deposit from 398 K in rev-vdW-DF2 (solid C) and 398 K in r²SCAN+rVV10 (solid C), and only the favouring of that solid keeps this from counting. How much of it would form wasn't calculated. At 300 °C rev-vdW-DF2 favours solid C after Rh(hfac)(CO)2, by 0.72 eV an atom; and RhO2 after O2, by 0.40 eV an atom; and C after CH3OH, by 0.21 eV an atom. The model keeps such atoms on top, for another dose to remove, so a real film may be less pure, or that solid. The precursor's carbon has no sink in the model's main runs, so any that stays shuts the face, and limits the growth by assumption. A lack of deposition by the precursor alone, or a window's upper end, is therefore no sign that it's stable. In the other limit, if its carbon can also become graphite with no barrier, which may be too easy, the precursor alone still stops up to 650 °C in rev-vdW-DF2. Other residues, or fragments that don't reach bare C, can still shut the face, so that is no sign of stability either. RhO2 leaves as fast as its vapour pressure in the model allows at 350 to 400 °C in RPBE. That rate is an upper bound, and the pressure can be several powers of ten off, so any etching, onset or end of growth there is unsure. Up to 400 °C the film is etched as RhO2 in only some functionals (375 to 400 °C in RPBE), so that may be their error. At 375 °C that gas's vapour pressure is about 1e-17 Pa in rev-vdW-DF2, 1e-23 Pa in r²SCAN+rVV10, 1e-18 Pa in optB88-vdW and 1e-5 Pa in RPBE.", "rev-vdW-DF2": 448.0, "r²SCAN+rVV10": 498.0, "optB88-vdW": 423.0}, {"member": "RhCl3", "note": "None up to 923 K in r²SCAN+rVV10. With shared crowding, 723 K. The cycles already deposit from 623 K in rev-vdW-DF2 (solid RhO2), 673 K in r²SCAN+rVV10 (solid RhO2) and 623 K in optB88-vdW (solid RhO2), and only the favouring of that solid keeps this from counting. How much of it would form wasn't calculated. RhO2 leaves as fast as its vapour pressure in the model allows at 350 to 400 °C in RPBE. That rate is an upper bound, and the pressure can be several powers of ten off, so any etching, onset or end of growth there is unsure. In rev-vdW-DF2, if it is as volatile as RhI3, RhCl3's dose is over 10,000 times its vapour pressure at 50 to 575 °C, so it would probably just condense there. The model doesn't let it, so any growth there may be false.", "rev-vdW-DF2": 698.0, "optB88-vdW": 698.0, "RPBE": 598.0}, {"member": "RhCp(CO)2", "note": "With shared crowding, 673 K. The cycles already deposit from 373 K in rev-vdW-DF2 (solid C), 423 K in r²SCAN+rVV10 (solid C), 373 K in optB88-vdW (solid C) and 473 K in RPBE (solid C), and only the favouring of that solid keeps this from counting. How much of it would form wasn't calculated. At 275 °C rev-vdW-DF2 favours solid C after RhCp(CO)2, by 0.97 eV an atom; and RhO2 after O2, by 0.39 eV an atom; and C after CH3OH, by 0.21 eV an atom. The model keeps such atoms on top, for another dose to remove, so a real film may be less pure, or that solid. Its outcome depends on steps whose tops weren't found. The precursor's carbon has no sink in the model's main runs, so any that stays shuts the face, and limits the growth by assumption. A lack of deposition by the precursor alone, or a window's upper end, is therefore no sign that it's stable. In the other limit, if its carbon can also become graphite with no barrier, which may be too easy, the precursor alone first goes on depositing at 400 °C in rev-vdW-DF2. RhO2 leaves as fast as its vapour pressure in the model allows at 350 to 400 °C in RPBE. That rate is an upper bound, and the pressure can be several powers of ten off, so any etching, onset or end of growth there is unsure.", "rev-vdW-DF2": 398.0, "r²SCAN+rVV10": 498.0, "optB88-vdW": 398.0, "RPBE": 498.0}, {"member": "RhH(CO)4", "note": "Perhaps lower in rev-vdW-DF2, r²SCAN+rVV10, optB88-vdW and RPBE. At 50 °C rev-vdW-DF2 favours solid RhO2 after O2, by 0.32 eV an atom. The model keeps such atoms on top, for another dose to remove, so a real film may be less pure, or that solid. The precursor's carbon has no sink in the model's main runs, so any that stays shuts the face, and limits the growth by assumption. A lack of deposition by the precursor alone, or a window's upper end, is therefore no sign that it's stable. In the other limit, if its carbon can also become graphite with no barrier, which may be too easy, the precursor alone first goes on depositing at 75 °C in rev-vdW-DF2. RhO2 leaves as fast as its vapour pressure in the model allows at 350 to 400 °C in RPBE. That rate is an upper bound, and the pressure can be several powers of ten off, so any etching, onset or end of growth there is unsure.", "rev-vdW-DF2": 323.0, "r²SCAN+rVV10": 323.0, "optB88-vdW": 323.0, "RPBE": 323.0}, {"member": "RhH(PF3)4", "note": "None up to 923 K in r²SCAN+rVV10, optB88-vdW and RPBE. Perhaps lower in rev-vdW-DF2. With shared crowding, none. The cycles already deposit from 323 K in r²SCAN+rVV10 (solid C) and 323 K in optB88-vdW (solid C), and only the favouring of that solid keeps this from counting. How much of it would form wasn't calculated. At 50 °C rev-vdW-DF2 favours solid RhO2 after O2, by 0.33 eV an atom. The model keeps such atoms on top, for another dose to remove, so a real film may be less pure, or that solid. RhO2 leaves as fast as its vapour pressure in the model allows at 350 to 400 °C in RPBE. That rate is an upper bound, and the pressure can be several powers of ten off, so any etching, onset or end of growth there is unsure. Only thresholds tell the two apart, so it may still rise in step with the dose. Up to 400 °C the film is etched as RhO2 in only some functionals (375 to 400 °C in RPBE), so that may be their error. At 375 °C that gas's vapour pressure is about 1e-17 Pa in rev-vdW-DF2, 1e-23 Pa in r²SCAN+rVV10, 1e-18 Pa in optB88-vdW and 1e-5 Pa in RPBE.", "rev-vdW-DF2": 323.0}, {"member": "[RhCl(CO)2]2", "note": "At 250 °C rev-vdW-DF2 favours solid RhO2 after O2, by 0.34 eV an atom; and RhO2 after CH3OH, by 0.20 eV an atom. The model keeps such atoms on top, for another dose to remove, so a real film may be less pure, or that solid. The precursor's carbon has no sink in the model's main runs, so any that stays shuts the face, and limits the growth by assumption. A lack of deposition by the precursor alone, or a window's upper end, is therefore no sign that it's stable. In the other limit, if its carbon can also become graphite with no barrier, which may be too easy, the precursor alone first goes on depositing at 250 °C in rev-vdW-DF2. RhCl3 (which is assumed to be as volatile as RhI3) or RhO2 leaves as fast as its vapour pressure in the model allows at 475 to 650 °C in rev-vdW-DF2; 550 to 650 °C in r²SCAN+rVV10; 525 to 650 °C in optB88-vdW; 350 to 400 °C in RPBE. That rate is an upper bound, and the pressure can be several powers of ten off, so any etching, onset or end of growth there is unsure. At 225 °C in rev-vdW-DF2; 275 to 300 °C in r²SCAN+rVV10; 225 to 250 °C in optB88-vdW the face grows under a layer of RhCl3*, whose volatility is assumed and whose size is rough, so that growth may be false.", "rev-vdW-DF2": 498.0, "r²SCAN+rVV10": 548.0, "optB88-vdW": 498.0, "RPBE": 598.0}, {"member": "[RhCl(PF3)2]2", "note": "None up to 923 K in RPBE. With shared crowding, 723 K. The cycles already deposit from 673 K in optB88-vdW (solid RhO2), and only the favouring of that solid keeps this from counting. How much of it would form wasn't calculated. RhCl3 (which is assumed to be as volatile as RhI3) or RhO2 leaves as fast as its vapour pressure in the model allows at 550 to 625 °C in r²SCAN+rVV10; 525 °C in optB88-vdW; 350 to 400 °C in RPBE. That rate is an upper bound, and the pressure can be several powers of ten off, so any etching, onset or end of growth there is unsure. Up to 400 °C the film is etched as RhO2 in only some functionals (375 to 400 °C in RPBE), so that may be their error. At 375 °C that gas's vapour pressure is about 1e-17 Pa in rev-vdW-DF2, 1e-23 Pa in r²SCAN+rVV10, 1e-18 Pa in optB88-vdW and 1e-5 Pa in RPBE.", "rev-vdW-DF2": 698.0, "r²SCAN+rVV10": 748.0, "optB88-vdW": 698.0}], "agreement": {"all methods but RPBE": {"on_each_member's_sign": {"agree": 20, "disagree": 0}, "on_each_pair's_order": {"agree": 79, "disagree": 0, "too_close_to_tell": 110}}, "all methods": {"on_each_member's_sign": {"agree": 20, "disagree": 0}, "on_each_pair's_order": {"agree": 79, "disagree": 1, "too_close_to_tell": 110}}, "r²SCAN+rVV10 against rev-vdW-DF2": {"on_each_member's_sign": {"agree": 19, "disagree": 0}, "on_each_pair's_order": {"agree": 64, "disagree": 0, "too_close_to_tell": 107}, "mean_difference": 60.5, "mean_absolute_difference_as_percent_of_the_mean_size": 13.5, "mean_absolute_difference_in_changes_between_members_as_percent_of_their_mean_size": 48.3}, "optB88-vdW against rev-vdW-DF2": {"on_each_member's_sign": {"agree": 19, "disagree": 0}, "on_each_pair's_order": {"agree": 94, "disagree": 0, "too_close_to_tell": 77}, "mean_difference": 0.0, "mean_absolute_difference_as_percent_of_the_mean_size": 2.3, "mean_absolute_difference_in_changes_between_members_as_percent_of_their_mean_size": 19.9}, "RPBE against rev-vdW-DF2": {"on_each_member's_sign": {"agree": 8, "disagree": 0}, "on_each_pair's_order": {"agree": 20, "disagree": 1, "too_close_to_tell": 7}, "mean_difference": 43.8, "mean_absolute_difference_as_percent_of_the_mean_size": 14.8, "mean_absolute_difference_in_changes_between_members_as_percent_of_their_mean_size": 62.7}}}, {"quantity": "the lowest temperature at which the precursor by itself goes on depositing its metal, or a carbide, nitride, oxide or phosphide of it, in K", "methods_and_checks": ["Our own mean-field simulations of thermal ALD on one face of the film, every 25 °C from 50 to 650 °C, with rate constants from plane-wave DFT: rev-vdW-DF2's structures and vibrations, and each functional's single points. The model has only the film's own surface and buries free carbon only where a quantity says so, so it can miss the decomposition that ends a real window. It assumes that by-products never return, so that an uphill cycle can run, that a dose of Si or B limits itself, and that just one layer of a compound film can react in a cycle, and mixes freely. It also assumes that H and a co-reactant's own species don't crowd the precursor's, though in DFT's layers they do. Many windows rest on that, so a note gives rev-vdW-DF2's value with shared crowding where it differs. Each cycle has its own list of steps, whose choice can change a carbon-bearing precursor's growth hundreds of times, and decide whether there is any. A full layer can jam, since a step's products need their whole size in it, which can give a false lack of growth. Growth counts as the film's where it's near its composition, the precursor doesn't go on depositing with its residues, and no one foreign solid stays favoured, with over one atom a nm² of its foreign elements on the face, through all the doses (in unlimited growth, the precursor's) of the last cycle, or of most of the last ones where they swing. One usually is after some dose, so a real film may be impure. Growth doesn't count as self-limited where a longer dose of the precursor, or of a co-reactant with Al or Zn, was found to raise the deposit steeply, to several layers. All four functionals put every checked deposition from a halide, a carbonyl or RuO4 too far uphill, by about half of its enthalpy's mean size, so a lack of growth, or etching, may be false even where they agree. This model missed our pass mark against published processes (70% of each outcome right, and temperatures within 50 K, better than guessing their median and 75% in order). So did an earlier version, whose cases guided its changes. It ran at its own doses, on flat faces, and is fitted to no case, but wasn't built blind to any. Growth counted, self-limited or not, at any temperature that the paper tried, unless one foreign solid stayed favoured. The figures are rev-vdW-DF2's. Its new cases are too few for a pass. Of 6 processes that grew the metal, it grew it in 3, but all of those are just old cases with one more dose. In 6 that grew an oxide or a nitride, it grew no metal, but nothing else either. For 7 precursors, its temperatures of decomposition were a mean 219 K from the published ones (42% of the absolute temperature; +162 K with its sign), or 120 K (23%; +40 K) if their carbon can become graphite, against 85 K for guessing their median. Many of the published ones are only upper bounds, and one is disputed. On the old cases, which are no test of the changes, it grew the metal in 19 of the 24 that did (RPBE in 4, and rev-vdW-DF2 in 2 if every adsorbate crowds every other), and wrongly in 3 of the 11 that didn't. It was off by 78 K (16%; +58 K) in 18 lowest reported temperatures of growth, against 47 K for guessing, and by 267 K (50%; +255 K) in 8 of decomposition, or 126 K (24%; +37 K) with graphite, against 86 K. Temperatures outside 50 to 650 °C count as those ends, and without graphite 9 of the 15 precursors didn't decompose below 650 °C. Most of the processes that grew the metal burn the ligands of Ru, Rh or Ir, and none confirms the model's growth from a chloride, or of a silicide or an aluminide. The model also missed our pass mark on published processes for Co, Cu, Ni, Pt, W and four nitrides, with no silicide or aluminide among them. They were listed beforehand, but the model was then changed after runs on closely related cycles, and a few weren't calculated. In rev-vdW-DF2 it grew the metal in 13 of 15 that did (7 if every adsorbate crowds every other, and 4 in RPBE), though two of those were only a Cu precursor's own decomposition. The count stayed at 13 until more of nitrogen's steps were added, which made it 14, but that came after these results had been seen, so the gain is no test. It grew the metal in just 2 of 12 more that had been set aside as poorer tests. It grew a conducting nitride in 2 of 10 that did, and only from 450 °C. Of 28 that gave an oxide, another nitride or nothing, it wrongly grew the conductor in 11 (4 with that crowding), and nothing in 14. With O₂ or O₃ as the only co-reactant, all 12 processes of Co, Cu, Ni and W really gave oxides, but it gave the metal in 7. It was off by a mean 122 K (23% of the absolute temperature; +89 K with its sign) in 11 lowest reported temperatures of growth, most of all on the nitrides, against 79 K for guessing their median. In 11 temperatures of decomposition, many only bounds and none on Cu or Ni, it was off by 264 K (51%; +264 K), or 135 K (26%; +84 K) with graphite, against 66 K. Those figures count as 650 °C the 2 that didn't grow below that, and the 7 that didn't decompose (1 with graphite)."], "members": [{"member": "Rh(C2H4)2(acac)", "note": "No temperature can be given in rev-vdW-DF2, r²SCAN+rVV10, optB88-vdW and RPBE. Its outcome depends on steps whose tops weren't found. The precursor's carbon has no sink in the model's main runs, so any that stays shuts the face, and limits the growth by assumption. A lack of deposition by the precursor alone, or a window's upper end, is therefore no sign that it's stable. In the other limit, if its carbon can also become graphite with no barrier, which may be too easy, the precursor alone first goes on depositing at 150 °C in rev-vdW-DF2."}, {"member": "Rh(C2H4)2Cp", "note": "No temperature can be given in rev-vdW-DF2, r²SCAN+rVV10, optB88-vdW and RPBE. Its outcome depends on steps whose tops weren't found. The precursor's carbon has no sink in the model's main runs, so any that stays shuts the face, and limits the growth by assumption. A lack of deposition by the precursor alone, or a window's upper end, is therefore no sign that it's stable. In the other limit, if its carbon can also become graphite with no barrier, which may be too easy, the precursor alone first goes on depositing at 350 °C in rev-vdW-DF2."}, {"member": "Rh(CH2CHCH2)(CO)2", "note": "With shared crowding, 473 K. The precursor's carbon has no sink in the model's main runs, so any that stays shuts the face, and limits the growth by assumption. A lack of deposition by the precursor alone, or a window's upper end, is therefore no sign that it's stable.", "rev-vdW-DF2": 498.0, "r²SCAN+rVV10": 498.0, "optB88-vdW": 473.0, "RPBE": 473.0}, {"member": "Rh(CH2CHCH2)3", "note": "No temperature can be given in RPBE. With shared crowding, 698 K. Its outcome depends on steps whose tops weren't found. As the precursor lands, a ligand already lets go of much of its hold on the metal, so its binding includes that, and its first barriers aren't those of the whole molecule. Whether a search finds such a form is partly chance, and can make similar precursors' binding differ by over 2 eV. The precursor's carbon has no sink in the model's main runs, so any that stays shuts the face, and limits the growth by assumption. A lack of deposition by the precursor alone, or a window's upper end, is therefore no sign that it's stable. In the other limit, if its carbon can also become graphite with no barrier, which may be too easy, the precursor alone first goes on depositing at 175 °C in rev-vdW-DF2.", "rev-vdW-DF2": 673.0, "r²SCAN+rVV10": 698.0, "optB88-vdW": 573.0}, {"member": "Rh(CH2CHCHCH2)Cp", "note": "No temperature can be given in RPBE. As the precursor lands, a ligand already lets go of much of its hold on the metal, so its binding includes that, and its first barriers aren't those of the whole molecule. Whether a search finds such a form is partly chance, and can make similar precursors' binding differ by over 2 eV. The precursor's carbon has no sink in the model's main runs, so any that stays shuts the face, and limits the growth by assumption. A lack of deposition by the precursor alone, or a window's upper end, is therefore no sign that it's stable. In the other limit, if its carbon can also become graphite with no barrier, which may be too easy, the precursor alone first goes on depositing at 450 °C in rev-vdW-DF2.", "rev-vdW-DF2": 823.0, "r²SCAN+rVV10": 848.0, "optB88-vdW": 798.0}, {"member": "Rh(EtCp)(CO)2", "note": "With shared crowding, 673 K. The precursor's carbon has no sink in the model's main runs, so any that stays shuts the face, and limits the growth by assumption. A lack of deposition by the precursor alone, or a window's upper end, is therefore no sign that it's stable. In the other limit, if its carbon can also become graphite with no barrier, which may be too easy, the precursor alone first goes on depositing at 325 °C in rev-vdW-DF2.", "rev-vdW-DF2": 773.0, "r²SCAN+rVV10": 823.0, "optB88-vdW": 673.0, "RPBE": 348.0}, {"member": "Rh(EtCp)(chd)", "note": "No temperature can be given in rev-vdW-DF2, r²SCAN+rVV10, optB88-vdW and RPBE. The precursor's carbon has no sink in the model's main runs, so any that stays shuts the face, and limits the growth by assumption. A lack of deposition by the precursor alone, or a window's upper end, is therefore no sign that it's stable. In the other limit, if its carbon can also become graphite with no barrier, which may be too easy, the precursor alone first goes on depositing at 325 °C in rev-vdW-DF2."}, {"member": "Rh(EtCp)(cod)", "note": "No temperature can be given in rev-vdW-DF2, r²SCAN+rVV10, optB88-vdW and RPBE. The precursor's carbon has no sink in the model's main runs, so any that stays shuts the face, and limits the growth by assumption. A lack of deposition by the precursor alone, or a window's upper end, is therefore no sign that it's stable. In the other limit, if its carbon can also become graphite with no barrier, which may be too easy, the precursor alone first goes on depositing at 325 °C in rev-vdW-DF2."}, {"member": "Rh(Me-amd)(CO)2", "note": "At 325 °C in RPBE the deposit rises in step with the precursor's dose, though the precursor alone deposits almost nothing. That run has only the shared steps, and may crowd the precursor's own O, N or Si differently, so either result may be false. The precursor's carbon has no sink in the model's main runs, so any that stays shuts the face, and limits the growth by assumption. A lack of deposition by the precursor alone, or a window's upper end, is therefore no sign that it's stable. In the other limit, if its carbon can also become graphite with no barrier, which may be too easy, the precursor alone first goes on depositing at 275 °C in rev-vdW-DF2.", "rev-vdW-DF2": 548.0, "r²SCAN+rVV10": 573.0, "optB88-vdW": 548.0, "RPBE": 373.0}, {"member": "Rh(MeCp)(chd)", "note": "No temperature can be given in rev-vdW-DF2, r²SCAN+rVV10 and RPBE. The precursor's carbon has no sink in the model's main runs, so any that stays shuts the face, and limits the growth by assumption. A lack of deposition by the precursor alone, or a window's upper end, is therefore no sign that it's stable. In the other limit, if its carbon can also become graphite with no barrier, which may be too easy, the precursor alone first goes on depositing at 375 °C in rev-vdW-DF2.", "optB88-vdW": 848.0}, {"member": "Rh(acac)(CO)2", "note": "No temperature can be given in RPBE. Its outcome depends on steps whose tops weren't found. The precursor's carbon has no sink in the model's main runs, so any that stays shuts the face, and limits the growth by assumption. A lack of deposition by the precursor alone, or a window's upper end, is therefore no sign that it's stable. In the other limit, if its carbon can also become graphite with no barrier, which may be too easy, the precursor alone first goes on depositing at 150 °C in rev-vdW-DF2.", "rev-vdW-DF2": 523.0, "r²SCAN+rVV10": 548.0, "optB88-vdW": 473.0}, {"member": "Rh(acac)(cod)", "note": "No temperature can be given in rev-vdW-DF2, r²SCAN+rVV10, optB88-vdW and RPBE. The precursor's carbon has no sink in the model's main runs, so any that stays shuts the face, and limits the growth by assumption. A lack of deposition by the precursor alone, or a window's upper end, is therefore no sign that it's stable. In the other limit, if its carbon can also become graphite with no barrier, which may be too easy, the precursor alone first goes on depositing at 375 °C in rev-vdW-DF2."}, {"member": "Rh(acac)3", "note": "No temperature can be given in rev-vdW-DF2, r²SCAN+rVV10, optB88-vdW and RPBE. The precursor's carbon has no sink in the model's main runs, so any that stays shuts the face, and limits the growth by assumption. A lack of deposition by the precursor alone, or a window's upper end, is therefore no sign that it's stable. In the other limit, if its carbon can also become graphite with no barrier, which may be too easy, the precursor alone first goes on depositing at 225 °C in rev-vdW-DF2."}, {"member": "Rh(cod)Cp", "note": "No temperature can be given in rev-vdW-DF2, r²SCAN+rVV10, optB88-vdW and RPBE. The precursor's carbon has no sink in the model's main runs, so any that stays shuts the face, and limits the growth by assumption. A lack of deposition by the precursor alone, or a window's upper end, is therefore no sign that it's stable. In the other limit, if its carbon can also become graphite with no barrier, which may be too easy, the precursor alone first goes on depositing at 375 °C in rev-vdW-DF2."}, {"member": "Rh(hfac)(CO)2", "note": "No temperature can be given in rev-vdW-DF2, r²SCAN+rVV10, optB88-vdW and RPBE. The precursor's carbon has no sink in the model's main runs, so any that stays shuts the face, and limits the growth by assumption. A lack of deposition by the precursor alone, or a window's upper end, is therefore no sign that it's stable. In the other limit, if its carbon can also become graphite with no barrier, which may be too easy, the precursor alone still stops up to 650 °C in rev-vdW-DF2. Other residues, or fragments that don't reach bare C, can still shut the face, so that is no sign of stability either."}, {"member": "RhCl3", "note": "In rev-vdW-DF2, if it is as volatile as RhI3, RhCl3's dose is over 10,000 times its vapour pressure at 50 to 575 °C, so it would probably just condense there. The model doesn't let it, so any growth there may be false.", "rev-vdW-DF2": 523.0, "r²SCAN+rVV10": 573.0, "optB88-vdW": 523.0, "RPBE": 423.0}, {"member": "RhCp(CO)2", "note": "No temperature can be given in rev-vdW-DF2, r²SCAN+rVV10, optB88-vdW and RPBE. Its outcome depends on steps whose tops weren't found. The precursor's carbon has no sink in the model's main runs, so any that stays shuts the face, and limits the growth by assumption. A lack of deposition by the precursor alone, or a window's upper end, is therefore no sign that it's stable. In the other limit, if its carbon can also become graphite with no barrier, which may be too easy, the precursor alone first goes on depositing at 400 °C in rev-vdW-DF2."}, {"member": "RhH(CO)4", "note": "Perhaps lower in optB88-vdW and RPBE. The precursor's carbon has no sink in the model's main runs, so any that stays shuts the face, and limits the growth by assumption. A lack of deposition by the precursor alone, or a window's upper end, is therefore no sign that it's stable. In the other limit, if its carbon can also become graphite with no barrier, which may be too easy, the precursor alone first goes on depositing at 75 °C in rev-vdW-DF2.", "rev-vdW-DF2": 348.0, "r²SCAN+rVV10": 373.0, "optB88-vdW": 323.0, "RPBE": 323.0}, {"member": "RhH(PF3)4", "note": "None up to 923 K in RPBE. Perhaps lower in rev-vdW-DF2, r²SCAN+rVV10 and optB88-vdW.", "rev-vdW-DF2": 323.0, "r²SCAN+rVV10": 323.0, "optB88-vdW": 323.0}, {"member": "[RhCl(CO)2]2", "note": "The precursor's carbon has no sink in the model's main runs, so any that stays shuts the face, and limits the growth by assumption. A lack of deposition by the precursor alone, or a window's upper end, is therefore no sign that it's stable. In the other limit, if its carbon can also become graphite with no barrier, which may be too easy, the precursor alone first goes on depositing at 250 °C in rev-vdW-DF2. RhCl3 (which is assumed to be as volatile as RhI3) leaves as fast as its vapour pressure in the model allows at 475 to 650 °C in rev-vdW-DF2; 550 to 650 °C in r²SCAN+rVV10; 525 to 650 °C in optB88-vdW. That rate is an upper bound, and the pressure can be several powers of ten off, so any etching, onset or end of growth there is unsure.", "rev-vdW-DF2": 523.0, "r²SCAN+rVV10": 573.0, "optB88-vdW": 523.0, "RPBE": 423.0}, {"member": "[RhCl(PF3)2]2", "note": "RhCl3 (which is assumed to be as volatile as RhI3) leaves as fast as its vapour pressure in the model allows at 550 to 625 °C in r²SCAN+rVV10; 525 °C in optB88-vdW. That rate is an upper bound, and the pressure can be several powers of ten off, so any etching, onset or end of growth there is unsure.", "rev-vdW-DF2": 648.0, "r²SCAN+rVV10": 698.0, "optB88-vdW": 623.0, "RPBE": 548.0}], "agreement": {"all methods but RPBE": {"on_each_member's_sign": {"agree": 11, "disagree": 0}, "on_each_pair's_order": {"agree": 42, "disagree": 0, "too_close_to_tell": 13}}, "all methods": {"on_each_member's_sign": {"agree": 11, "disagree": 0}, "on_each_pair's_order": {"agree": 35, "disagree": 7, "too_close_to_tell": 13}}, "rev-vdW-DF2 against optB88-vdW": {"on_each_member's_sign": {"agree": 11, "disagree": 0}, "on_each_pair's_order": {"agree": 43, "disagree": 0, "too_close_to_tell": 12}, "mean_difference": 31.8, "mean_absolute_difference_as_percent_of_the_mean_size": 6.0, "mean_absolute_difference_in_changes_between_members_as_percent_of_their_mean_size": 24.7}, "r²SCAN+rVV10 against optB88-vdW": {"on_each_member's_sign": {"agree": 11, "disagree": 0}, "on_each_pair's_order": {"agree": 44, "disagree": 0, "too_close_to_tell": 11}, "mean_difference": 61.4, "mean_absolute_difference_as_percent_of_the_mean_size": 11.5, "mean_absolute_difference_in_changes_between_members_as_percent_of_their_mean_size": 30.3}, "RPBE against optB88-vdW": {"on_each_member's_sign": {"agree": 7, "disagree": 0}, "on_each_pair's_order": {"agree": 9, "disagree": 7, "too_close_to_tell": 5}, "mean_difference": -111.0, "mean_absolute_difference_as_percent_of_the_mean_size": 21.0, "mean_absolute_difference_in_changes_between_members_as_percent_of_their_mean_size": 98.2}}}, {"quantity": "the lowest temperature at which one dose of the precursor by itself leaves a C atom a nm² in broken ligands, in K", "methods_and_checks": ["Our own mean-field simulations of thermal ALD on one face of the film, every 25 °C from 50 to 650 °C, with rate constants from plane-wave DFT: rev-vdW-DF2's structures and vibrations, and each functional's single points. The model has only the film's own surface and buries free carbon only where a quantity says so, so it can miss the decomposition that ends a real window. It assumes that by-products never return, so that an uphill cycle can run, that a dose of Si or B limits itself, and that just one layer of a compound film can react in a cycle, and mixes freely. It also assumes that H and a co-reactant's own species don't crowd the precursor's, though in DFT's layers they do. Many windows rest on that, so a note gives rev-vdW-DF2's value with shared crowding where it differs. Each cycle has its own list of steps, whose choice can change a carbon-bearing precursor's growth hundreds of times, and decide whether there is any. A full layer can jam, since a step's products need their whole size in it, which can give a false lack of growth. Growth counts as the film's where it's near its composition, the precursor doesn't go on depositing with its residues, and no one foreign solid stays favoured, with over one atom a nm² of its foreign elements on the face, through all the doses (in unlimited growth, the precursor's) of the last cycle, or of most of the last ones where they swing. One usually is after some dose, so a real film may be impure. Growth doesn't count as self-limited where a longer dose of the precursor, or of a co-reactant with Al or Zn, was found to raise the deposit steeply, to several layers. All four functionals put every checked deposition from a halide, a carbonyl or RuO4 too far uphill, by about half of its enthalpy's mean size, so a lack of growth, or etching, may be false even where they agree. This model missed our pass mark against published processes (70% of each outcome right, and temperatures within 50 K, better than guessing their median and 75% in order). So did an earlier version, whose cases guided its changes. It ran at its own doses, on flat faces, and is fitted to no case, but wasn't built blind to any. Growth counted, self-limited or not, at any temperature that the paper tried, unless one foreign solid stayed favoured. The figures are rev-vdW-DF2's. Its new cases are too few for a pass. Of 6 processes that grew the metal, it grew it in 3, but all of those are just old cases with one more dose. In 6 that grew an oxide or a nitride, it grew no metal, but nothing else either. For 7 precursors, its temperatures of decomposition were a mean 219 K from the published ones (42% of the absolute temperature; +162 K with its sign), or 120 K (23%; +40 K) if their carbon can become graphite, against 85 K for guessing their median. Many of the published ones are only upper bounds, and one is disputed. On the old cases, which are no test of the changes, it grew the metal in 19 of the 24 that did (RPBE in 4, and rev-vdW-DF2 in 2 if every adsorbate crowds every other), and wrongly in 3 of the 11 that didn't. It was off by 78 K (16%; +58 K) in 18 lowest reported temperatures of growth, against 47 K for guessing, and by 267 K (50%; +255 K) in 8 of decomposition, or 126 K (24%; +37 K) with graphite, against 86 K. Temperatures outside 50 to 650 °C count as those ends, and without graphite 9 of the 15 precursors didn't decompose below 650 °C. Most of the processes that grew the metal burn the ligands of Ru, Rh or Ir, and none confirms the model's growth from a chloride, or of a silicide or an aluminide. The model also missed our pass mark on published processes for Co, Cu, Ni, Pt, W and four nitrides, with no silicide or aluminide among them. They were listed beforehand, but the model was then changed after runs on closely related cycles, and a few weren't calculated. In rev-vdW-DF2 it grew the metal in 13 of 15 that did (7 if every adsorbate crowds every other, and 4 in RPBE), though two of those were only a Cu precursor's own decomposition. The count stayed at 13 until more of nitrogen's steps were added, which made it 14, but that came after these results had been seen, so the gain is no test. It grew the metal in just 2 of 12 more that had been set aside as poorer tests. It grew a conducting nitride in 2 of 10 that did, and only from 450 °C. Of 28 that gave an oxide, another nitride or nothing, it wrongly grew the conductor in 11 (4 with that crowding), and nothing in 14. With O₂ or O₃ as the only co-reactant, all 12 processes of Co, Cu, Ni and W really gave oxides, but it gave the metal in 7. It was off by a mean 122 K (23% of the absolute temperature; +89 K with its sign) in 11 lowest reported temperatures of growth, most of all on the nitrides, against 79 K for guessing their median. In 11 temperatures of decomposition, many only bounds and none on Cu or Ni, it was off by 264 K (51%; +264 K), or 135 K (26%; +84 K) with graphite, against 66 K. Those figures count as 650 °C the 2 that didn't grow below that, and the 7 that didn't decompose (1 with graphite)."], "members": [{"member": "Rh(C2H4)2(acac)", "note": "None up to 923 K in RPBE. Perhaps lower in rev-vdW-DF2, r²SCAN+rVV10 and optB88-vdW. Its outcome depends on steps whose tops weren't found. The precursor's carbon has no sink in the model's main runs, so any that stays shuts the face, and limits the growth by assumption. A lack of deposition by the precursor alone, or a window's upper end, is therefore no sign that it's stable. In the other limit, if its carbon can also become graphite with no barrier, which may be too easy, the precursor alone first goes on depositing at 150 °C in rev-vdW-DF2.", "rev-vdW-DF2": 323.0, "r²SCAN+rVV10": 323.0, "optB88-vdW": 323.0}, {"member": "Rh(C2H4)2Cp", "note": "None up to 923 K in RPBE. Perhaps lower in rev-vdW-DF2, r²SCAN+rVV10 and optB88-vdW. Its outcome depends on steps whose tops weren't found. The precursor's carbon has no sink in the model's main runs, so any that stays shuts the face, and limits the growth by assumption. A lack of deposition by the precursor alone, or a window's upper end, is therefore no sign that it's stable. In the other limit, if its carbon can also become graphite with no barrier, which may be too easy, the precursor alone first goes on depositing at 350 °C in rev-vdW-DF2.", "rev-vdW-DF2": 323.0, "r²SCAN+rVV10": 323.0, "optB88-vdW": 323.0}, {"member": "Rh(CH2CHCH2)(CO)2", "note": "Perhaps lower in rev-vdW-DF2, r²SCAN+rVV10, optB88-vdW and RPBE. The precursor's carbon has no sink in the model's main runs, so any that stays shuts the face, and limits the growth by assumption. A lack of deposition by the precursor alone, or a window's upper end, is therefore no sign that it's stable.", "rev-vdW-DF2": 323.0, "r²SCAN+rVV10": 323.0, "optB88-vdW": 323.0, "RPBE": 323.0}, {"member": "Rh(CH2CHCH2)3", "note": "Perhaps lower in rev-vdW-DF2, r²SCAN+rVV10, optB88-vdW and RPBE. Its outcome depends on steps whose tops weren't found. As the precursor lands, a ligand already lets go of much of its hold on the metal, so its binding includes that, and its first barriers aren't those of the whole molecule. Whether a search finds such a form is partly chance, and can make similar precursors' binding differ by over 2 eV. The precursor's carbon has no sink in the model's main runs, so any that stays shuts the face, and limits the growth by assumption. A lack of deposition by the precursor alone, or a window's upper end, is therefore no sign that it's stable. In the other limit, if its carbon can also become graphite with no barrier, which may be too easy, the precursor alone first goes on depositing at 175 °C in rev-vdW-DF2.", "rev-vdW-DF2": 323.0, "r²SCAN+rVV10": 323.0, "optB88-vdW": 323.0, "RPBE": 323.0}, {"member": "Rh(CH2CHCHCH2)Cp", "note": "Perhaps lower in rev-vdW-DF2, r²SCAN+rVV10, optB88-vdW and RPBE. As the precursor lands, a ligand already lets go of much of its hold on the metal, so its binding includes that, and its first barriers aren't those of the whole molecule. Whether a search finds such a form is partly chance, and can make similar precursors' binding differ by over 2 eV. The precursor's carbon has no sink in the model's main runs, so any that stays shuts the face, and limits the growth by assumption. A lack of deposition by the precursor alone, or a window's upper end, is therefore no sign that it's stable. In the other limit, if its carbon can also become graphite with no barrier, which may be too easy, the precursor alone first goes on depositing at 450 °C in rev-vdW-DF2.", "rev-vdW-DF2": 323.0, "r²SCAN+rVV10": 323.0, "optB88-vdW": 323.0, "RPBE": 323.0}, {"member": "Rh(EtCp)(CO)2", "note": "Perhaps lower in rev-vdW-DF2, r²SCAN+rVV10, optB88-vdW and RPBE. The precursor's carbon has no sink in the model's main runs, so any that stays shuts the face, and limits the growth by assumption. A lack of deposition by the precursor alone, or a window's upper end, is therefore no sign that it's stable. In the other limit, if its carbon can also become graphite with no barrier, which may be too easy, the precursor alone first goes on depositing at 325 °C in rev-vdW-DF2.", "rev-vdW-DF2": 323.0, "r²SCAN+rVV10": 323.0, "optB88-vdW": 323.0, "RPBE": 323.0}, {"member": "Rh(EtCp)(chd)", "note": "None up to 923 K in RPBE. Perhaps lower in rev-vdW-DF2, r²SCAN+rVV10 and optB88-vdW. The precursor's carbon has no sink in the model's main runs, so any that stays shuts the face, and limits the growth by assumption. A lack of deposition by the precursor alone, or a window's upper end, is therefore no sign that it's stable. In the other limit, if its carbon can also become graphite with no barrier, which may be too easy, the precursor alone first goes on depositing at 325 °C in rev-vdW-DF2.", "rev-vdW-DF2": 323.0, "r²SCAN+rVV10": 323.0, "optB88-vdW": 323.0}, {"member": "Rh(EtCp)(cod)", "note": "None up to 923 K in RPBE. Perhaps lower in rev-vdW-DF2, r²SCAN+rVV10 and optB88-vdW. The precursor's carbon has no sink in the model's main runs, so any that stays shuts the face, and limits the growth by assumption. A lack of deposition by the precursor alone, or a window's upper end, is therefore no sign that it's stable. In the other limit, if its carbon can also become graphite with no barrier, which may be too easy, the precursor alone first goes on depositing at 325 °C in rev-vdW-DF2.", "rev-vdW-DF2": 323.0, "r²SCAN+rVV10": 323.0, "optB88-vdW": 323.0}, {"member": "Rh(Me-amd)(CO)2", "note": "Perhaps lower in rev-vdW-DF2, r²SCAN+rVV10, optB88-vdW and RPBE. At 325 °C in RPBE the deposit rises in step with the precursor's dose, though the precursor alone deposits almost nothing. That run has only the shared steps, and may crowd the precursor's own O, N or Si differently, so either result may be false. The precursor's carbon has no sink in the model's main runs, so any that stays shuts the face, and limits the growth by assumption. A lack of deposition by the precursor alone, or a window's upper end, is therefore no sign that it's stable. In the other limit, if its carbon can also become graphite with no barrier, which may be too easy, the precursor alone first goes on depositing at 275 °C in rev-vdW-DF2.", "rev-vdW-DF2": 323.0, "r²SCAN+rVV10": 323.0, "optB88-vdW": 323.0, "RPBE": 323.0}, {"member": "Rh(MeCp)(chd)", "note": "None up to 923 K in RPBE. Perhaps lower in rev-vdW-DF2, r²SCAN+rVV10 and optB88-vdW. The precursor's carbon has no sink in the model's main runs, so any that stays shuts the face, and limits the growth by assumption. A lack of deposition by the precursor alone, or a window's upper end, is therefore no sign that it's stable. In the other limit, if its carbon can also become graphite with no barrier, which may be too easy, the precursor alone first goes on depositing at 375 °C in rev-vdW-DF2.", "rev-vdW-DF2": 323.0, "r²SCAN+rVV10": 323.0, "optB88-vdW": 323.0}, {"member": "Rh(acac)(CO)2", "note": "Perhaps lower in rev-vdW-DF2, r²SCAN+rVV10, optB88-vdW and RPBE. Its outcome depends on steps whose tops weren't found. The precursor's carbon has no sink in the model's main runs, so any that stays shuts the face, and limits the growth by assumption. A lack of deposition by the precursor alone, or a window's upper end, is therefore no sign that it's stable. In the other limit, if its carbon can also become graphite with no barrier, which may be too easy, the precursor alone first goes on depositing at 150 °C in rev-vdW-DF2.", "rev-vdW-DF2": 323.0, "r²SCAN+rVV10": 323.0, "optB88-vdW": 323.0, "RPBE": 323.0}, {"member": "Rh(acac)(cod)", "note": "None up to 923 K in RPBE. Perhaps lower in rev-vdW-DF2, r²SCAN+rVV10 and optB88-vdW. The precursor's carbon has no sink in the model's main runs, so any that stays shuts the face, and limits the growth by assumption. A lack of deposition by the precursor alone, or a window's upper end, is therefore no sign that it's stable. In the other limit, if its carbon can also become graphite with no barrier, which may be too easy, the precursor alone first goes on depositing at 375 °C in rev-vdW-DF2.", "rev-vdW-DF2": 323.0, "r²SCAN+rVV10": 323.0, "optB88-vdW": 323.0}, {"member": "Rh(acac)3", "note": "None up to 923 K in RPBE. Perhaps lower in rev-vdW-DF2, r²SCAN+rVV10 and optB88-vdW. The precursor's carbon has no sink in the model's main runs, so any that stays shuts the face, and limits the growth by assumption. A lack of deposition by the precursor alone, or a window's upper end, is therefore no sign that it's stable. In the other limit, if its carbon can also become graphite with no barrier, which may be too easy, the precursor alone first goes on depositing at 225 °C in rev-vdW-DF2.", "rev-vdW-DF2": 323.0, "r²SCAN+rVV10": 323.0, "optB88-vdW": 323.0}, {"member": "Rh(cod)Cp", "note": "None up to 923 K in RPBE. Perhaps lower in rev-vdW-DF2, r²SCAN+rVV10 and optB88-vdW. The precursor's carbon has no sink in the model's main runs, so any that stays shuts the face, and limits the growth by assumption. A lack of deposition by the precursor alone, or a window's upper end, is therefore no sign that it's stable. In the other limit, if its carbon can also become graphite with no barrier, which may be too easy, the precursor alone first goes on depositing at 375 °C in rev-vdW-DF2.", "rev-vdW-DF2": 323.0, "r²SCAN+rVV10": 323.0, "optB88-vdW": 323.0}, {"member": "Rh(hfac)(CO)2", "note": "Perhaps lower in rev-vdW-DF2 and optB88-vdW. The precursor's carbon has no sink in the model's main runs, so any that stays shuts the face, and limits the growth by assumption. A lack of deposition by the precursor alone, or a window's upper end, is therefore no sign that it's stable. In the other limit, if its carbon can also become graphite with no barrier, which may be too easy, the precursor alone still stops up to 650 °C in rev-vdW-DF2. Other residues, or fragments that don't reach bare C, can still shut the face, so that is no sign of stability either.", "rev-vdW-DF2": 323.0, "r²SCAN+rVV10": 348.0, "optB88-vdW": 323.0, "RPBE": 498.0}, {"member": "RhCp(CO)2", "note": "With shared crowding, 373 K. Its outcome depends on steps whose tops weren't found. The precursor's carbon has no sink in the model's main runs, so any that stays shuts the face, and limits the growth by assumption. A lack of deposition by the precursor alone, or a window's upper end, is therefore no sign that it's stable. In the other limit, if its carbon can also become graphite with no barrier, which may be too easy, the precursor alone first goes on depositing at 400 °C in rev-vdW-DF2.", "rev-vdW-DF2": 348.0, "r²SCAN+rVV10": 348.0, "optB88-vdW": 373.0, "RPBE": 373.0}, {"member": "RhH(CO)4", "note": "None up to 923 K in rev-vdW-DF2, r²SCAN+rVV10, optB88-vdW and RPBE. The precursor's carbon has no sink in the model's main runs, so any that stays shuts the face, and limits the growth by assumption. A lack of deposition by the precursor alone, or a window's upper end, is therefore no sign that it's stable. In the other limit, if its carbon can also become graphite with no barrier, which may be too easy, the precursor alone first goes on depositing at 75 °C in rev-vdW-DF2."}, {"member": "[RhCl(CO)2]2", "note": "None up to 923 K in rev-vdW-DF2, r²SCAN+rVV10, optB88-vdW and RPBE. The precursor's carbon has no sink in the model's main runs, so any that stays shuts the face, and limits the growth by assumption. A lack of deposition by the precursor alone, or a window's upper end, is therefore no sign that it's stable. In the other limit, if its carbon can also become graphite with no barrier, which may be too easy, the precursor alone first goes on depositing at 250 °C in rev-vdW-DF2. RhCl3 (which is assumed to be as volatile as RhI3) leaves as fast as its vapour pressure in the model allows at 475 to 650 °C in rev-vdW-DF2; 550 to 650 °C in r²SCAN+rVV10; 525 to 650 °C in optB88-vdW. That rate is an upper bound, and the pressure can be several powers of ten off, so any etching, onset or end of growth there is unsure."}], "agreement": {"all methods but RPBE": {"on_each_member's_sign": {"agree": 16, "disagree": 0}, "on_each_pair's_order": {"agree": 0, "disagree": 0, "too_close_to_tell": 120}}, "all methods": {"on_each_member's_sign": {"agree": 16, "disagree": 0}, "on_each_pair's_order": {"agree": 0, "disagree": 1, "too_close_to_tell": 119}}, "r²SCAN+rVV10 against rev-vdW-DF2": {"on_each_member's_sign": {"agree": 16, "disagree": 0}, "on_each_pair's_order": {"agree": 0, "disagree": 0, "too_close_to_tell": 120}, "mean_difference": 1.56, "mean_absolute_difference_as_percent_of_the_mean_size": 0.5, "mean_absolute_difference_in_changes_between_members_as_percent_of_their_mean_size": null}, "optB88-vdW against rev-vdW-DF2": {"on_each_member's_sign": {"agree": 16, "disagree": 0}, "on_each_pair's_order": {"agree": 0, "disagree": 0, "too_close_to_tell": 120}, "mean_difference": 1.56, "mean_absolute_difference_as_percent_of_the_mean_size": 0.5, "mean_absolute_difference_in_changes_between_members_as_percent_of_their_mean_size": null}, "RPBE against rev-vdW-DF2": {"on_each_member's_sign": {"agree": 8, "disagree": 0}, "on_each_pair's_order": {"agree": 0, "disagree": 0, "too_close_to_tell": 28}, "mean_absolute_difference_as_percent_of_the_mean_size": 7.7, "mean_absolute_difference_in_changes_between_members_as_percent_of_their_mean_size": null}}}, {"quantity": "the lowest temperature at which the precursor by itself goes on depositing if its carbon can also become graphite with no barrier, in K", "methods_and_checks": ["Our own mean-field simulations of thermal ALD on one face of the film, every 25 °C from 50 to 650 °C, with rate constants from plane-wave DFT: rev-vdW-DF2's structures and vibrations, and each functional's single points. The model has only the film's own surface and buries free carbon only where a quantity says so, so it can miss the decomposition that ends a real window. It assumes that by-products never return, so that an uphill cycle can run, that a dose of Si or B limits itself, and that just one layer of a compound film can react in a cycle, and mixes freely. It also assumes that H and a co-reactant's own species don't crowd the precursor's, though in DFT's layers they do. Many windows rest on that, so a note gives rev-vdW-DF2's value with shared crowding where it differs. Each cycle has its own list of steps, whose choice can change a carbon-bearing precursor's growth hundreds of times, and decide whether there is any. A full layer can jam, since a step's products need their whole size in it, which can give a false lack of growth. Growth counts as the film's where it's near its composition, the precursor doesn't go on depositing with its residues, and no one foreign solid stays favoured, with over one atom a nm² of its foreign elements on the face, through all the doses (in unlimited growth, the precursor's) of the last cycle, or of most of the last ones where they swing. One usually is after some dose, so a real film may be impure. Growth doesn't count as self-limited where a longer dose of the precursor, or of a co-reactant with Al or Zn, was found to raise the deposit steeply, to several layers. All four functionals put every checked deposition from a halide, a carbonyl or RuO4 too far uphill, by about half of its enthalpy's mean size, so a lack of growth, or etching, may be false even where they agree. This model missed our pass mark against published processes (70% of each outcome right, and temperatures within 50 K, better than guessing their median and 75% in order). So did an earlier version, whose cases guided its changes. It ran at its own doses, on flat faces, and is fitted to no case, but wasn't built blind to any. Growth counted, self-limited or not, at any temperature that the paper tried, unless one foreign solid stayed favoured. The figures are rev-vdW-DF2's. Its new cases are too few for a pass. Of 6 processes that grew the metal, it grew it in 3, but all of those are just old cases with one more dose. In 6 that grew an oxide or a nitride, it grew no metal, but nothing else either. For 7 precursors, its temperatures of decomposition were a mean 219 K from the published ones (42% of the absolute temperature; +162 K with its sign), or 120 K (23%; +40 K) if their carbon can become graphite, against 85 K for guessing their median. Many of the published ones are only upper bounds, and one is disputed. On the old cases, which are no test of the changes, it grew the metal in 19 of the 24 that did (RPBE in 4, and rev-vdW-DF2 in 2 if every adsorbate crowds every other), and wrongly in 3 of the 11 that didn't. It was off by 78 K (16%; +58 K) in 18 lowest reported temperatures of growth, against 47 K for guessing, and by 267 K (50%; +255 K) in 8 of decomposition, or 126 K (24%; +37 K) with graphite, against 86 K. Temperatures outside 50 to 650 °C count as those ends, and without graphite 9 of the 15 precursors didn't decompose below 650 °C. Most of the processes that grew the metal burn the ligands of Ru, Rh or Ir, and none confirms the model's growth from a chloride, or of a silicide or an aluminide. The model also missed our pass mark on published processes for Co, Cu, Ni, Pt, W and four nitrides, with no silicide or aluminide among them. They were listed beforehand, but the model was then changed after runs on closely related cycles, and a few weren't calculated. In rev-vdW-DF2 it grew the metal in 13 of 15 that did (7 if every adsorbate crowds every other, and 4 in RPBE), though two of those were only a Cu precursor's own decomposition. The count stayed at 13 until more of nitrogen's steps were added, which made it 14, but that came after these results had been seen, so the gain is no test. It grew the metal in just 2 of 12 more that had been set aside as poorer tests. It grew a conducting nitride in 2 of 10 that did, and only from 450 °C. Of 28 that gave an oxide, another nitride or nothing, it wrongly grew the conductor in 11 (4 with that crowding), and nothing in 14. With O₂ or O₃ as the only co-reactant, all 12 processes of Co, Cu, Ni and W really gave oxides, but it gave the metal in 7. It was off by a mean 122 K (23% of the absolute temperature; +89 K with its sign) in 11 lowest reported temperatures of growth, most of all on the nitrides, against 79 K for guessing their median. In 11 temperatures of decomposition, many only bounds and none on Cu or Ni, it was off by 264 K (51%; +264 K), or 135 K (26%; +84 K) with graphite, against 66 K. Those figures count as 650 °C the 2 that didn't grow below that, and the 7 that didn't decompose (1 with graphite)."], "members": [{"member": "Rh(C2H4)2(acac)", "note": "No temperature can be given in RPBE. Its outcome depends on steps whose tops weren't found. The precursor's carbon has no sink in the model's main runs, so any that stays shuts the face, and limits the growth by assumption. A lack of deposition by the precursor alone, or a window's upper end, is therefore no sign that it's stable. In the other limit, if its carbon can also become graphite with no barrier, which may be too easy, the precursor alone first goes on depositing at 150 °C in rev-vdW-DF2.", "rev-vdW-DF2": 423.0, "r²SCAN+rVV10": 448.0, "optB88-vdW": 423.0}, {"member": "Rh(C2H4)2Cp", "note": "No temperature can be given in RPBE. Its outcome depends on steps whose tops weren't found. The precursor's carbon has no sink in the model's main runs, so any that stays shuts the face, and limits the growth by assumption. A lack of deposition by the precursor alone, or a window's upper end, is therefore no sign that it's stable. In the other limit, if its carbon can also become graphite with no barrier, which may be too easy, the precursor alone first goes on depositing at 350 °C in rev-vdW-DF2.", "rev-vdW-DF2": 623.0, "r²SCAN+rVV10": 648.0, "optB88-vdW": 648.0}, {"member": "Rh(CH2CHCH2)(CO)2", "note": "The precursor's carbon has no sink in the model's main runs, so any that stays shuts the face, and limits the growth by assumption. A lack of deposition by the precursor alone, or a window's upper end, is therefore no sign that it's stable.", "rev-vdW-DF2": 473.0, "r²SCAN+rVV10": 498.0, "optB88-vdW": 448.0, "RPBE": 448.0}, {"member": "Rh(CH2CHCH2)3", "note": "Its outcome depends on steps whose tops weren't found. As the precursor lands, a ligand already lets go of much of its hold on the metal, so its binding includes that, and its first barriers aren't those of the whole molecule. Whether a search finds such a form is partly chance, and can make similar precursors' binding differ by over 2 eV. The precursor's carbon has no sink in the model's main runs, so any that stays shuts the face, and limits the growth by assumption. A lack of deposition by the precursor alone, or a window's upper end, is therefore no sign that it's stable. In the other limit, if its carbon can also become graphite with no barrier, which may be too easy, the precursor alone first goes on depositing at 175 °C in rev-vdW-DF2.", "rev-vdW-DF2": 448.0, "r²SCAN+rVV10": 473.0, "optB88-vdW": 448.0, "RPBE": 423.0}, {"member": "Rh(CH2CHCHCH2)Cp", "note": "As the precursor lands, a ligand already lets go of much of its hold on the metal, so its binding includes that, and its first barriers aren't those of the whole molecule. Whether a search finds such a form is partly chance, and can make similar precursors' binding differ by over 2 eV. The precursor's carbon has no sink in the model's main runs, so any that stays shuts the face, and limits the growth by assumption. A lack of deposition by the precursor alone, or a window's upper end, is therefore no sign that it's stable. In the other limit, if its carbon can also become graphite with no barrier, which may be too easy, the precursor alone first goes on depositing at 450 °C in rev-vdW-DF2.", "rev-vdW-DF2": 723.0, "r²SCAN+rVV10": 773.0, "optB88-vdW": 723.0, "RPBE": 648.0}, {"member": "Rh(EtCp)(CO)2", "note": "With shared crowding, 498 K. The precursor's carbon has no sink in the model's main runs, so any that stays shuts the face, and limits the growth by assumption. A lack of deposition by the precursor alone, or a window's upper end, is therefore no sign that it's stable. In the other limit, if its carbon can also become graphite with no barrier, which may be too easy, the precursor alone first goes on depositing at 325 °C in rev-vdW-DF2.", "rev-vdW-DF2": 598.0, "r²SCAN+rVV10": 648.0, "optB88-vdW": 498.0, "RPBE": 348.0}, {"member": "Rh(EtCp)(chd)", "note": "No temperature can be given in RPBE. The precursor's carbon has no sink in the model's main runs, so any that stays shuts the face, and limits the growth by assumption. A lack of deposition by the precursor alone, or a window's upper end, is therefore no sign that it's stable. In the other limit, if its carbon can also become graphite with no barrier, which may be too easy, the precursor alone first goes on depositing at 325 °C in rev-vdW-DF2.", "rev-vdW-DF2": 598.0, "r²SCAN+rVV10": 623.0, "optB88-vdW": 598.0}, {"member": "Rh(EtCp)(cod)", "note": "No temperature can be given in RPBE. The precursor's carbon has no sink in the model's main runs, so any that stays shuts the face, and limits the growth by assumption. A lack of deposition by the precursor alone, or a window's upper end, is therefore no sign that it's stable. In the other limit, if its carbon can also become graphite with no barrier, which may be too easy, the precursor alone first goes on depositing at 325 °C in rev-vdW-DF2.", "rev-vdW-DF2": 598.0, "r²SCAN+rVV10": 623.0, "optB88-vdW": 623.0}, {"member": "Rh(Me-amd)(CO)2", "note": "At 325 °C in RPBE the deposit rises in step with the precursor's dose, though the precursor alone deposits almost nothing. That run has only the shared steps, and may crowd the precursor's own O, N or Si differently, so either result may be false. The precursor's carbon has no sink in the model's main runs, so any that stays shuts the face, and limits the growth by assumption. A lack of deposition by the precursor alone, or a window's upper end, is therefore no sign that it's stable. In the other limit, if its carbon can also become graphite with no barrier, which may be too easy, the precursor alone first goes on depositing at 275 °C in rev-vdW-DF2.", "rev-vdW-DF2": 548.0, "r²SCAN+rVV10": 573.0, "optB88-vdW": 548.0, "RPBE": 373.0}, {"member": "Rh(MeCp)(chd)", "note": "No temperature can be given in RPBE. The precursor's carbon has no sink in the model's main runs, so any that stays shuts the face, and limits the growth by assumption. A lack of deposition by the precursor alone, or a window's upper end, is therefore no sign that it's stable. In the other limit, if its carbon can also become graphite with no barrier, which may be too easy, the precursor alone first goes on depositing at 375 °C in rev-vdW-DF2.", "rev-vdW-DF2": 648.0, "r²SCAN+rVV10": 673.0, "optB88-vdW": 648.0}, {"member": "Rh(acac)(CO)2", "note": "Its outcome depends on steps whose tops weren't found. The precursor's carbon has no sink in the model's main runs, so any that stays shuts the face, and limits the growth by assumption. A lack of deposition by the precursor alone, or a window's upper end, is therefore no sign that it's stable. In the other limit, if its carbon can also become graphite with no barrier, which may be too easy, the precursor alone first goes on depositing at 150 °C in rev-vdW-DF2.", "rev-vdW-DF2": 423.0, "r²SCAN+rVV10": 448.0, "optB88-vdW": 423.0, "RPBE": 423.0}, {"member": "Rh(acac)(cod)", "note": "No temperature can be given in RPBE. The precursor's carbon has no sink in the model's main runs, so any that stays shuts the face, and limits the growth by assumption. A lack of deposition by the precursor alone, or a window's upper end, is therefore no sign that it's stable. In the other limit, if its carbon can also become graphite with no barrier, which may be too easy, the precursor alone first goes on depositing at 375 °C in rev-vdW-DF2.", "rev-vdW-DF2": 648.0, "r²SCAN+rVV10": 673.0, "optB88-vdW": 723.0}, {"member": "Rh(acac)3", "note": "No temperature can be given in RPBE. The precursor's carbon has no sink in the model's main runs, so any that stays shuts the face, and limits the growth by assumption. A lack of deposition by the precursor alone, or a window's upper end, is therefore no sign that it's stable. In the other limit, if its carbon can also become graphite with no barrier, which may be too easy, the precursor alone first goes on depositing at 225 °C in rev-vdW-DF2.", "rev-vdW-DF2": 498.0, "r²SCAN+rVV10": 498.0, "optB88-vdW": 473.0}, {"member": "Rh(cod)Cp", "note": "No temperature can be given in RPBE. The precursor's carbon has no sink in the model's main runs, so any that stays shuts the face, and limits the growth by assumption. A lack of deposition by the precursor alone, or a window's upper end, is therefore no sign that it's stable. In the other limit, if its carbon can also become graphite with no barrier, which may be too easy, the precursor alone first goes on depositing at 375 °C in rev-vdW-DF2.", "rev-vdW-DF2": 648.0, "r²SCAN+rVV10": 673.0, "optB88-vdW": 673.0}, {"member": "Rh(hfac)(CO)2", "note": "No temperature can be given in rev-vdW-DF2, r²SCAN+rVV10, optB88-vdW and RPBE. The precursor's carbon has no sink in the model's main runs, so any that stays shuts the face, and limits the growth by assumption. A lack of deposition by the precursor alone, or a window's upper end, is therefore no sign that it's stable. In the other limit, if its carbon can also become graphite with no barrier, which may be too easy, the precursor alone still stops up to 650 °C in rev-vdW-DF2. Other residues, or fragments that don't reach bare C, can still shut the face, so that is no sign of stability either."}, {"member": "RhCp(CO)2", "note": "Its outcome depends on steps whose tops weren't found. The precursor's carbon has no sink in the model's main runs, so any that stays shuts the face, and limits the growth by assumption. A lack of deposition by the precursor alone, or a window's upper end, is therefore no sign that it's stable. In the other limit, if its carbon can also become graphite with no barrier, which may be too easy, the precursor alone first goes on depositing at 400 °C in rev-vdW-DF2.", "rev-vdW-DF2": 673.0, "r²SCAN+rVV10": 673.0, "optB88-vdW": 673.0, "RPBE": 598.0}, {"member": "RhH(CO)4", "note": "Perhaps lower in optB88-vdW and RPBE. The precursor's carbon has no sink in the model's main runs, so any that stays shuts the face, and limits the growth by assumption. A lack of deposition by the precursor alone, or a window's upper end, is therefore no sign that it's stable. In the other limit, if its carbon can also become graphite with no barrier, which may be too easy, the precursor alone first goes on depositing at 75 °C in rev-vdW-DF2.", "rev-vdW-DF2": 348.0, "r²SCAN+rVV10": 373.0, "optB88-vdW": 323.0, "RPBE": 323.0}, {"member": "[RhCl(CO)2]2", "note": "The precursor's carbon has no sink in the model's main runs, so any that stays shuts the face, and limits the growth by assumption. A lack of deposition by the precursor alone, or a window's upper end, is therefore no sign that it's stable. In the other limit, if its carbon can also become graphite with no barrier, which may be too easy, the precursor alone first goes on depositing at 250 °C in rev-vdW-DF2. RhCl3 (which is assumed to be as volatile as RhI3) leaves as fast as its vapour pressure in the model allows at 475 to 650 °C in rev-vdW-DF2; 550 to 650 °C in r²SCAN+rVV10; 525 to 650 °C in optB88-vdW. That rate is an upper bound, and the pressure can be several powers of ten off, so any etching, onset or end of growth there is unsure.", "rev-vdW-DF2": 523.0, "r²SCAN+rVV10": 573.0, "optB88-vdW": 523.0, "RPBE": 423.0}], "agreement": {"all methods but RPBE": {"on_each_member's_sign": {"agree": 17, "disagree": 0}, "on_each_pair's_order": {"agree": 101, "disagree": 1, "too_close_to_tell": 34}}, "all methods": {"on_each_member's_sign": {"agree": 17, "disagree": 0}, "on_each_pair's_order": {"agree": 91, "disagree": 8, "too_close_to_tell": 37}}, "r²SCAN+rVV10 against rev-vdW-DF2": {"on_each_member's_sign": {"agree": 17, "disagree": 0}, "on_each_pair's_order": {"agree": 108, "disagree": 0, "too_close_to_tell": 28}, "mean_difference": 26.5, "mean_absolute_difference_as_percent_of_the_mean_size": 4.8, "mean_absolute_difference_in_changes_between_members_as_percent_of_their_mean_size": 10.7}, "optB88-vdW against rev-vdW-DF2": {"on_each_member's_sign": {"agree": 17, "disagree": 0}, "on_each_pair's_order": {"agree": 105, "disagree": 1, "too_close_to_tell": 30}, "mean_difference": -1.47, "mean_absolute_difference_as_percent_of_the_mean_size": 3.4, "mean_absolute_difference_in_changes_between_members_as_percent_of_their_mean_size": 27.5}, "RPBE against rev-vdW-DF2": {"on_each_member's_sign": {"agree": 9, "disagree": 0}, "on_each_pair's_order": {"agree": 20, "disagree": 7, "too_close_to_tell": 9}, "mean_difference": -83.3, "mean_absolute_difference_as_percent_of_the_mean_size": 15.8, "mean_absolute_difference_in_changes_between_members_as_percent_of_their_mean_size": 62.9}}}, {"quantity": "the width of the film's window of self-limited growth up to 400 °C, in K (25 for each temperature in it)", "methods_and_checks": ["Our own mean-field simulations of thermal ALD on one face of the film, every 25 °C from 50 to 650 °C, with rate constants from plane-wave DFT: rev-vdW-DF2's structures and vibrations, and each functional's single points. The model has only the film's own surface and buries free carbon only where a quantity says so, so it can miss the decomposition that ends a real window. It assumes that by-products never return, so that an uphill cycle can run, that a dose of Si or B limits itself, and that just one layer of a compound film can react in a cycle, and mixes freely. It also assumes that H and a co-reactant's own species don't crowd the precursor's, though in DFT's layers they do. Many windows rest on that, so a note gives rev-vdW-DF2's value with shared crowding where it differs. Each cycle has its own list of steps, whose choice can change a carbon-bearing precursor's growth hundreds of times, and decide whether there is any. A full layer can jam, since a step's products need their whole size in it, which can give a false lack of growth. Growth counts as the film's where it's near its composition, the precursor doesn't go on depositing with its residues, and no one foreign solid stays favoured, with over one atom a nm² of its foreign elements on the face, through all the doses (in unlimited growth, the precursor's) of the last cycle, or of most of the last ones where they swing. One usually is after some dose, so a real film may be impure. Growth doesn't count as self-limited where a longer dose of the precursor, or of a co-reactant with Al or Zn, was found to raise the deposit steeply, to several layers. All four functionals put every checked deposition from a halide, a carbonyl or RuO4 too far uphill, by about half of its enthalpy's mean size, so a lack of growth, or etching, may be false even where they agree. This model missed our pass mark against published processes (70% of each outcome right, and temperatures within 50 K, better than guessing their median and 75% in order). So did an earlier version, whose cases guided its changes. It ran at its own doses, on flat faces, and is fitted to no case, but wasn't built blind to any. Growth counted, self-limited or not, at any temperature that the paper tried, unless one foreign solid stayed favoured. The figures are rev-vdW-DF2's. Its new cases are too few for a pass. Of 6 processes that grew the metal, it grew it in 3, but all of those are just old cases with one more dose. In 6 that grew an oxide or a nitride, it grew no metal, but nothing else either. For 7 precursors, its temperatures of decomposition were a mean 219 K from the published ones (42% of the absolute temperature; +162 K with its sign), or 120 K (23%; +40 K) if their carbon can become graphite, against 85 K for guessing their median. Many of the published ones are only upper bounds, and one is disputed. On the old cases, which are no test of the changes, it grew the metal in 19 of the 24 that did (RPBE in 4, and rev-vdW-DF2 in 2 if every adsorbate crowds every other), and wrongly in 3 of the 11 that didn't. It was off by 78 K (16%; +58 K) in 18 lowest reported temperatures of growth, against 47 K for guessing, and by 267 K (50%; +255 K) in 8 of decomposition, or 126 K (24%; +37 K) with graphite, against 86 K. Temperatures outside 50 to 650 °C count as those ends, and without graphite 9 of the 15 precursors didn't decompose below 650 °C. Most of the processes that grew the metal burn the ligands of Ru, Rh or Ir, and none confirms the model's growth from a chloride, or of a silicide or an aluminide. The model also missed our pass mark on published processes for Co, Cu, Ni, Pt, W and four nitrides, with no silicide or aluminide among them. They were listed beforehand, but the model was then changed after runs on closely related cycles, and a few weren't calculated. In rev-vdW-DF2 it grew the metal in 13 of 15 that did (7 if every adsorbate crowds every other, and 4 in RPBE), though two of those were only a Cu precursor's own decomposition. The count stayed at 13 until more of nitrogen's steps were added, which made it 14, but that came after these results had been seen, so the gain is no test. It grew the metal in just 2 of 12 more that had been set aside as poorer tests. It grew a conducting nitride in 2 of 10 that did, and only from 450 °C. Of 28 that gave an oxide, another nitride or nothing, it wrongly grew the conductor in 11 (4 with that crowding), and nothing in 14. With O₂ or O₃ as the only co-reactant, all 12 processes of Co, Cu, Ni and W really gave oxides, but it gave the metal in 7. It was off by a mean 122 K (23% of the absolute temperature; +89 K with its sign) in 11 lowest reported temperatures of growth, most of all on the nitrides, against 79 K for guessing their median. In 11 temperatures of decomposition, many only bounds and none on Cu or Ni, it was off by 264 K (51%; +264 K), or 135 K (26%; +84 K) with graphite, against 66 K. Those figures count as 650 °C the 2 that didn't grow below that, and the 7 that didn't decompose (1 with graphite)."], "members": [{"member": "Rh(C2H4)2(acac)", "note": "With shared crowding, 0 K. The precursor's own deposition leaves 50 K of rev-vdW-DF2's window if its carbon can also become graphite with no barrier. At 250 °C rev-vdW-DF2 favours solid C after Rh(C2H4)2(acac), by 1.01 eV an atom; and RhO2 after O2, by 0.38 eV an atom; and C after CH3OH, by 0.21 eV an atom. The model keeps such atoms on top, for another dose to remove, so a real film may be less pure, or that solid. Its outcome depends on steps whose tops weren't found. The precursor's carbon has no sink in the model's main runs, so any that stays shuts the face, and limits the growth by assumption. A lack of deposition by the precursor alone, or a window's upper end, is therefore no sign that it's stable. In the other limit, if its carbon can also become graphite with no barrier, which may be too easy, the precursor alone first goes on depositing at 150 °C in rev-vdW-DF2. RhO2 leaves as fast as its vapour pressure in the model allows at 350 to 400 °C in RPBE. That rate is an upper bound, and the pressure can be several powers of ten off, so any etching, onset or end of growth there is unsure. Up to 400 °C the film is etched as RhO2 in only some functionals (375 to 400 °C in RPBE), so that may be their error. At 375 °C that gas's vapour pressure is about 1e-17 Pa in rev-vdW-DF2, 1e-23 Pa in r²SCAN+rVV10, 1e-18 Pa in optB88-vdW and 1e-5 Pa in RPBE.", "rev-vdW-DF2": 325.0, "optB88-vdW": 325.0, "RPBE": 0.0}, {"member": "Rh(C2H4)2Cp", "note": "With shared crowding, 25 K. The precursor's own deposition leaves 250 K of rev-vdW-DF2's window if its carbon can also become graphite with no barrier. At 275 °C rev-vdW-DF2 favours solid C after Rh(C2H4)2Cp, by 0.77 eV an atom; and RhO2 after O2, by 0.39 eV an atom; and C after CH3OH, by 0.21 eV an atom. The model keeps such atoms on top, for another dose to remove, so a real film may be less pure, or that solid. Its outcome depends on steps whose tops weren't found. The precursor's carbon has no sink in the model's main runs, so any that stays shuts the face, and limits the growth by assumption. A lack of deposition by the precursor alone, or a window's upper end, is therefore no sign that it's stable. In the other limit, if its carbon can also become graphite with no barrier, which may be too easy, the precursor alone first goes on depositing at 350 °C in rev-vdW-DF2. RhO2 leaves as fast as its vapour pressure in the model allows at 350 to 400 °C in RPBE. That rate is an upper bound, and the pressure can be several powers of ten off, so any etching, onset or end of growth there is unsure. Up to 400 °C the film is etched as RhO2 in only some functionals (375 to 400 °C in RPBE), so that may be their error. At 375 °C that gas's vapour pressure is about 1e-17 Pa in rev-vdW-DF2, 1e-23 Pa in r²SCAN+rVV10, 1e-18 Pa in optB88-vdW and 1e-5 Pa in RPBE.", "rev-vdW-DF2": 300.0, "optB88-vdW": 300.0, "RPBE": 0.0}, {"member": "Rh(CH2CHCH2)(CO)2", "note": "With shared crowding, 0 K. The precursor's own deposition leaves 25 K of rev-vdW-DF2's window if its carbon can also become graphite with no barrier. At 225 °C rev-vdW-DF2 favours solid C after Rh(CH2CHCH2)(CO)2, by 1.21 eV an atom; and RhO2 after O2, by 0.38 eV an atom; and C after CH3OH, by 0.20 eV an atom. The model keeps such atoms on top, for another dose to remove, so a real film may be less pure, or that solid. The precursor's carbon has no sink in the model's main runs, so any that stays shuts the face, and limits the growth by assumption. A lack of deposition by the precursor alone, or a window's upper end, is therefore no sign that it's stable. RhO2 leaves as fast as its vapour pressure in the model allows at 350 to 400 °C in RPBE. That rate is an upper bound, and the pressure can be several powers of ten off, so any etching, onset or end of growth there is unsure. At 150 °C in rev-vdW-DF2; 150 °C in optB88-vdW the cycles don't settle, but swing, and their mean is given. Such swings need the model's uniform layer, and may not be real.", "RPBE": 0.0}, {"member": "Rh(CH2CHCH2)3", "note": "With shared crowding, 0 K. The precursor's own deposition leaves 25 K of rev-vdW-DF2's window if its carbon can also become graphite with no barrier. At 275 °C rev-vdW-DF2 favours solid C after Rh(CH2CHCH2)3, by 1.17 eV an atom; and RhO2 after O2, by 0.39 eV an atom; and C after CH3OH, by 0.21 eV an atom. The model keeps such atoms on top, for another dose to remove, so a real film may be less pure, or that solid. Its outcome depends on steps whose tops weren't found. As the precursor lands, a ligand already lets go of much of its hold on the metal, so its binding includes that, and its first barriers aren't those of the whole molecule. Whether a search finds such a form is partly chance, and can make similar precursors' binding differ by over 2 eV. The precursor's carbon has no sink in the model's main runs, so any that stays shuts the face, and limits the growth by assumption. A lack of deposition by the precursor alone, or a window's upper end, is therefore no sign that it's stable. In the other limit, if its carbon can also become graphite with no barrier, which may be too easy, the precursor alone first goes on depositing at 175 °C in rev-vdW-DF2. RhO2 leaves as fast as its vapour pressure in the model allows at 350 to 400 °C in RPBE. That rate is an upper bound, and the pressure can be several powers of ten off, so any etching, onset or end of growth there is unsure. At 150 °C in optB88-vdW the cycles don't settle, but swing, and their mean is given. Such swings need the model's uniform layer, and may not be real. Up to 400 °C the film is etched as RhO2 in only some functionals (400 °C in RPBE), so that may be their error. At 400 °C that gas's vapour pressure is about 1e-16 Pa in rev-vdW-DF2, 1e-21 Pa in r²SCAN+rVV10, 1e-17 Pa in optB88-vdW and 1e-4 Pa in RPBE.", "rev-vdW-DF2": 275.0, "optB88-vdW": 175.0, "RPBE": 175.0}, {"member": "Rh(CH2CHCHCH2)Cp", "note": "With shared crowding, 25 K. At 300 °C rev-vdW-DF2 favours solid C after Rh(CH2CHCHCH2)Cp, by 0.96 eV an atom; and RhO2 after O2, by 0.40 eV an atom; and C after CH3OH, by 0.21 eV an atom. The model keeps such atoms on top, for another dose to remove, so a real film may be less pure, or that solid. As the precursor lands, a ligand already lets go of much of its hold on the metal, so its binding includes that, and its first barriers aren't those of the whole molecule. Whether a search finds such a form is partly chance, and can make similar precursors' binding differ by over 2 eV. The precursor's carbon has no sink in the model's main runs, so any that stays shuts the face, and limits the growth by assumption. A lack of deposition by the precursor alone, or a window's upper end, is therefore no sign that it's stable. In the other limit, if its carbon can also become graphite with no barrier, which may be too easy, the precursor alone first goes on depositing at 450 °C in rev-vdW-DF2. RhO2 leaves as fast as its vapour pressure in the model allows at 350 to 400 °C in RPBE. That rate is an upper bound, and the pressure can be several powers of ten off, so any etching, onset or end of growth there is unsure.", "rev-vdW-DF2": 250.0, "RPBE": 175.0}, {"member": "Rh(EtCp)(CO)2", "note": "With shared crowding, 0 K. The precursor's own deposition leaves 175 K of rev-vdW-DF2's window if its carbon can also become graphite with no barrier. At 300 °C rev-vdW-DF2 favours solid C after Rh(EtCp)(CO)2, by 0.93 eV an atom; and RhO2 after O2, by 0.40 eV an atom; and C after CH3OH, by 0.21 eV an atom. The model keeps such atoms on top, for another dose to remove, so a real film may be less pure, or that solid. The precursor's carbon has no sink in the model's main runs, so any that stays shuts the face, and limits the growth by assumption. A lack of deposition by the precursor alone, or a window's upper end, is therefore no sign that it's stable. In the other limit, if its carbon can also become graphite with no barrier, which may be too easy, the precursor alone first goes on depositing at 325 °C in rev-vdW-DF2. RhO2 leaves as fast as its vapour pressure in the model allows at 350 to 400 °C in RPBE. That rate is an upper bound, and the pressure can be several powers of ten off, so any etching, onset or end of growth there is unsure.", "rev-vdW-DF2": 250.0, "optB88-vdW": 250.0, "RPBE": 0.0}, {"member": "Rh(EtCp)(chd)", "note": "With shared crowding, 0 K. The precursor's own deposition leaves 175 K of rev-vdW-DF2's window if its carbon can also become graphite with no barrier. At 275 °C rev-vdW-DF2 favours solid C after Rh(EtCp)(chd), by 0.68 eV an atom; and RhO2 after O2, by 0.39 eV an atom; and C after CH3OH, by 0.21 eV an atom. The model keeps such atoms on top, for another dose to remove, so a real film may be less pure, or that solid. The precursor's carbon has no sink in the model's main runs, so any that stays shuts the face, and limits the growth by assumption. A lack of deposition by the precursor alone, or a window's upper end, is therefore no sign that it's stable. In the other limit, if its carbon can also become graphite with no barrier, which may be too easy, the precursor alone first goes on depositing at 325 °C in rev-vdW-DF2. RhO2 leaves as fast as its vapour pressure in the model allows at 350 to 400 °C in RPBE. That rate is an upper bound, and the pressure can be several powers of ten off, so any etching, onset or end of growth there is unsure. Up to 400 °C the film is etched as RhO2 in only some functionals (375 to 400 °C in RPBE), so that may be their error. At 375 °C that gas's vapour pressure is about 1e-17 Pa in rev-vdW-DF2, 1e-23 Pa in r²SCAN+rVV10, 1e-18 Pa in optB88-vdW and 1e-5 Pa in RPBE.", "rev-vdW-DF2": 275.0, "optB88-vdW": 275.0, "RPBE": 0.0}, {"member": "Rh(EtCp)(cod)", "note": "With shared crowding, 0 K. The precursor's own deposition leaves 150 K of rev-vdW-DF2's window if its carbon can also become graphite with no barrier. At 300 °C rev-vdW-DF2 favours solid C after Rh(EtCp)(cod), by 0.74 eV an atom; and RhO2 after O2, by 0.40 eV an atom; and C after CH3OH, by 0.21 eV an atom. The model keeps such atoms on top, for another dose to remove, so a real film may be less pure, or that solid. The precursor's carbon has no sink in the model's main runs, so any that stays shuts the face, and limits the growth by assumption. A lack of deposition by the precursor alone, or a window's upper end, is therefore no sign that it's stable. In the other limit, if its carbon can also become graphite with no barrier, which may be too easy, the precursor alone first goes on depositing at 325 °C in rev-vdW-DF2. RhO2 leaves as fast as its vapour pressure in the model allows at 350 to 400 °C in RPBE. That rate is an upper bound, and the pressure can be several powers of ten off, so any etching, onset or end of growth there is unsure. Up to 400 °C the film is etched as RhO2 in only some functionals (375 to 400 °C in RPBE), so that may be their error. At 375 °C that gas's vapour pressure is about 1e-17 Pa in rev-vdW-DF2, 1e-23 Pa in r²SCAN+rVV10, 1e-18 Pa in optB88-vdW and 1e-5 Pa in RPBE.", "rev-vdW-DF2": 250.0, "optB88-vdW": 275.0, "RPBE": 0.0}, {"member": "Rh(Me-amd)(CO)2", "note": "With shared crowding, 0 K. At 275 °C rev-vdW-DF2 favours solid C after Rh(Me-amd)(CO)2, by 0.72 eV an atom; and RhO2 after O2, by 0.38 eV an atom; and C after CH3OH, by 0.48 eV an atom. The model keeps such atoms on top, for another dose to remove, so a real film may be less pure, or that solid. At 325 °C in RPBE the deposit rises in step with the precursor's dose, though the precursor alone deposits almost nothing. That run has only the shared steps, and may crowd the precursor's own O, N or Si differently, so either result may be false. The precursor's carbon has no sink in the model's main runs, so any that stays shuts the face, and limits the growth by assumption. A lack of deposition by the precursor alone, or a window's upper end, is therefore no sign that it's stable. In the other limit, if its carbon can also become graphite with no barrier, which may be too easy, the precursor alone first goes on depositing at 275 °C in rev-vdW-DF2. RhO2 leaves as fast as its vapour pressure in the model allows at 350 to 400 °C in RPBE. That rate is an upper bound, and the pressure can be several powers of ten off, so any etching, onset or end of growth there is unsure. Growth counts as self-limited at 225 and 275 to 300 °C in RPBE, though it's unlimited at a lower temperature. Only thresholds tell the two apart, so it may still rise in step with the dose. At 275 and 325 °C in r²SCAN+rVV10; 275 to 300 °C in optB88-vdW the cycles don't settle, but swing, and their mean is given. Such swings need the model's uniform layer, and may not be real.", "optB88-vdW": 0.0}, {"member": "Rh(MeCp)(chd)", "note": "With shared crowding, 25 K. The precursor's own deposition leaves 225 K of rev-vdW-DF2's window if its carbon can also become graphite with no barrier. At 275 °C rev-vdW-DF2 favours solid C after Rh(MeCp)(chd), by 0.98 eV an atom; and RhO2 after O2, by 0.39 eV an atom; and C after CH3OH, by 0.21 eV an atom. The model keeps such atoms on top, for another dose to remove, so a real film may be less pure, or that solid. The precursor's carbon has no sink in the model's main runs, so any that stays shuts the face, and limits the growth by assumption. A lack of deposition by the precursor alone, or a window's upper end, is therefore no sign that it's stable. In the other limit, if its carbon can also become graphite with no barrier, which may be too easy, the precursor alone first goes on depositing at 375 °C in rev-vdW-DF2. RhO2 leaves as fast as its vapour pressure in the model allows at 350 to 400 °C in RPBE. That rate is an upper bound, and the pressure can be several powers of ten off, so any etching, onset or end of growth there is unsure. Up to 400 °C the film is etched as RhO2 in only some functionals (375 to 400 °C in RPBE), so that may be their error. At 375 °C that gas's vapour pressure is about 1e-17 Pa in rev-vdW-DF2, 1e-23 Pa in r²SCAN+rVV10, 1e-18 Pa in optB88-vdW and 1e-5 Pa in RPBE.", "rev-vdW-DF2": 275.0, "optB88-vdW": 275.0, "RPBE": 0.0}, {"member": "Rh(acac)(CO)2", "note": "With shared crowding, 0 K. The precursor's own deposition leaves 50 K of rev-vdW-DF2's window if its carbon can also become graphite with no barrier. The model keeps such atoms on top, for another dose to remove, so a real film may be less pure, or that solid. Its outcome depends on steps whose tops weren't found. The precursor's carbon has no sink in the model's main runs, so any that stays shuts the face, and limits the growth by assumption. A lack of deposition by the precursor alone, or a window's upper end, is therefore no sign that it's stable. In the other limit, if its carbon can also become graphite with no barrier, which may be too easy, the precursor alone first goes on depositing at 150 °C in rev-vdW-DF2. RhO2 leaves as fast as its vapour pressure in the model allows at 350 to 400 °C in RPBE. That rate is an upper bound, and the pressure can be several powers of ten off, so any etching, onset or end of growth there is unsure."}, {"member": "Rh(acac)(cod)", "note": "With shared crowding, 0 K. At 300 °C rev-vdW-DF2 favours solid C after Rh(acac)(cod), by 0.82 eV an atom; and RhO2 after O2, by 0.40 eV an atom; and C after CH3OH, by 0.21 eV an atom. The model keeps such atoms on top, for another dose to remove, so a real film may be less pure, or that solid. The precursor's carbon has no sink in the model's main runs, so any that stays shuts the face, and limits the growth by assumption. A lack of deposition by the precursor alone, or a window's upper end, is therefore no sign that it's stable. In the other limit, if its carbon can also become graphite with no barrier, which may be too easy, the precursor alone first goes on depositing at 375 °C in rev-vdW-DF2. RhO2 leaves as fast as its vapour pressure in the model allows at 350 to 400 °C in RPBE. That rate is an upper bound, and the pressure can be several powers of ten off, so any etching, onset or end of growth there is unsure. Up to 400 °C the film is etched as RhO2 in only some functionals (375 to 400 °C in RPBE), so that may be their error. At 375 °C that gas's vapour pressure is about 1e-17 Pa in rev-vdW-DF2, 1e-23 Pa in r²SCAN+rVV10, 1e-18 Pa in optB88-vdW and 1e-5 Pa in RPBE.", "rev-vdW-DF2": 250.0, "optB88-vdW": 250.0, "RPBE": 0.0}, {"member": "Rh(acac)3", "note": "With shared crowding, 0 K. The precursor's own deposition leaves 0 K of rev-vdW-DF2's window if its carbon can also become graphite with no barrier. At 325 °C rev-vdW-DF2 favours solid C after Rh(acac)3, by 0.90 eV an atom; and RhO2 after O2, by 0.40 eV an atom; and C after CH3OH, by 0.22 eV an atom. The model keeps such atoms on top, for another dose to remove, so a real film may be less pure, or that solid. The precursor's carbon has no sink in the model's main runs, so any that stays shuts the face, and limits the growth by assumption. A lack of deposition by the precursor alone, or a window's upper end, is therefore no sign that it's stable. In the other limit, if its carbon can also become graphite with no barrier, which may be too easy, the precursor alone first goes on depositing at 225 °C in rev-vdW-DF2. RhO2 leaves as fast as its vapour pressure in the model allows at 350 to 400 °C in RPBE. That rate is an upper bound, and the pressure can be several powers of ten off, so any etching, onset or end of growth there is unsure. Up to 400 °C the film is etched as RhO2 in only some functionals (375 to 400 °C in RPBE), so that may be their error. At 375 °C that gas's vapour pressure is about 1e-17 Pa in rev-vdW-DF2, 1e-23 Pa in r²SCAN+rVV10, 1e-18 Pa in optB88-vdW and 1e-5 Pa in RPBE.", "optB88-vdW": 225.0, "RPBE": 0.0}, {"member": "Rh(cod)Cp", "note": "With shared crowding, 0 K. At 300 °C rev-vdW-DF2 favours solid C after Rh(cod)Cp, by 0.90 eV an atom; and RhO2 after O2, by 0.40 eV an atom; and C after CH3OH, by 0.21 eV an atom. The model keeps such atoms on top, for another dose to remove, so a real film may be less pure, or that solid. The precursor's carbon has no sink in the model's main runs, so any that stays shuts the face, and limits the growth by assumption. A lack of deposition by the precursor alone, or a window's upper end, is therefore no sign that it's stable. In the other limit, if its carbon can also become graphite with no barrier, which may be too easy, the precursor alone first goes on depositing at 375 °C in rev-vdW-DF2. RhO2 leaves as fast as its vapour pressure in the model allows at 350 to 400 °C in RPBE. That rate is an upper bound, and the pressure can be several powers of ten off, so any etching, onset or end of growth there is unsure. Up to 400 °C the film is etched as RhO2 in only some functionals (375 to 400 °C in RPBE), so that may be their error. At 375 °C that gas's vapour pressure is about 1e-17 Pa in rev-vdW-DF2, 1e-23 Pa in r²SCAN+rVV10, 1e-18 Pa in optB88-vdW and 1e-5 Pa in RPBE.", "rev-vdW-DF2": 250.0, "optB88-vdW": 225.0, "RPBE": 0.0}, {"member": "Rh(hfac)(CO)2", "note": "With shared crowding, 0 K. At 300 °C rev-vdW-DF2 favours solid C after Rh(hfac)(CO)2, by 0.72 eV an atom; and RhO2 after O2, by 0.40 eV an atom; and C after CH3OH, by 0.21 eV an atom. The model keeps such atoms on top, for another dose to remove, so a real film may be less pure, or that solid. The precursor's carbon has no sink in the model's main runs, so any that stays shuts the face, and limits the growth by assumption. A lack of deposition by the precursor alone, or a window's upper end, is therefore no sign that it's stable. In the other limit, if its carbon can also become graphite with no barrier, which may be too easy, the precursor alone still stops up to 650 °C in rev-vdW-DF2. Other residues, or fragments that don't reach bare C, can still shut the face, so that is no sign of stability either. RhO2 leaves as fast as its vapour pressure in the model allows at 350 to 400 °C in RPBE. That rate is an upper bound, and the pressure can be several powers of ten off, so any etching, onset or end of growth there is unsure. Up to 400 °C the film is etched as RhO2 in only some functionals (375 to 400 °C in RPBE), so that may be their error. At 375 °C that gas's vapour pressure is about 1e-17 Pa in rev-vdW-DF2, 1e-23 Pa in r²SCAN+rVV10, 1e-18 Pa in optB88-vdW and 1e-5 Pa in RPBE.", "rev-vdW-DF2": 250.0, "optB88-vdW": 275.0, "RPBE": 0.0}, {"member": "RhCl3", "note": "RhO2 leaves as fast as its vapour pressure in the model allows at 350 to 400 °C in RPBE. That rate is an upper bound, and the pressure can be several powers of ten off, so any etching, onset or end of growth there is unsure. In rev-vdW-DF2, if it is as volatile as RhI3, RhCl3's dose is over 10,000 times its vapour pressure at 50 to 575 °C, so it would probably just condense there. The model doesn't let it, so any growth there may be false.", "rev-vdW-DF2": 0.0, "r²SCAN+rVV10": 0.0, "optB88-vdW": 0.0, "RPBE": 0.0}, {"member": "RhCp(CO)2", "note": "With shared crowding, 25 K. At 275 °C rev-vdW-DF2 favours solid C after RhCp(CO)2, by 0.97 eV an atom; and RhO2 after O2, by 0.39 eV an atom; and C after CH3OH, by 0.21 eV an atom. The model keeps such atoms on top, for another dose to remove, so a real film may be less pure, or that solid. Its outcome depends on steps whose tops weren't found. The precursor's carbon has no sink in the model's main runs, so any that stays shuts the face, and limits the growth by assumption. A lack of deposition by the precursor alone, or a window's upper end, is therefore no sign that it's stable. In the other limit, if its carbon can also become graphite with no barrier, which may be too easy, the precursor alone first goes on depositing at 400 °C in rev-vdW-DF2. RhO2 leaves as fast as its vapour pressure in the model allows at 350 to 400 °C in RPBE. That rate is an upper bound, and the pressure can be several powers of ten off, so any etching, onset or end of growth there is unsure.", "rev-vdW-DF2": 300.0, "optB88-vdW": 300.0}, {"member": "RhH(CO)4", "note": "At 50 °C rev-vdW-DF2 favours solid RhO2 after O2, by 0.32 eV an atom. The model keeps such atoms on top, for another dose to remove, so a real film may be less pure, or that solid. The precursor's carbon has no sink in the model's main runs, so any that stays shuts the face, and limits the growth by assumption. A lack of deposition by the precursor alone, or a window's upper end, is therefore no sign that it's stable. In the other limit, if its carbon can also become graphite with no barrier, which may be too easy, the precursor alone first goes on depositing at 75 °C in rev-vdW-DF2. RhO2 leaves as fast as its vapour pressure in the model allows at 350 to 400 °C in RPBE. That rate is an upper bound, and the pressure can be several powers of ten off, so any etching, onset or end of growth there is unsure.", "RPBE": 0.0}, {"member": "RhH(PF3)4", "note": "With shared crowding, 0 K. At 50 °C rev-vdW-DF2 favours solid RhO2 after O2, by 0.33 eV an atom. The model keeps such atoms on top, for another dose to remove, so a real film may be less pure, or that solid. RhO2 leaves as fast as its vapour pressure in the model allows at 350 to 400 °C in RPBE. That rate is an upper bound, and the pressure can be several powers of ten off, so any etching, onset or end of growth there is unsure. Only thresholds tell the two apart, so it may still rise in step with the dose. Up to 400 °C the film is etched as RhO2 in only some functionals (375 to 400 °C in RPBE), so that may be their error. At 375 °C that gas's vapour pressure is about 1e-17 Pa in rev-vdW-DF2, 1e-23 Pa in r²SCAN+rVV10, 1e-18 Pa in optB88-vdW and 1e-5 Pa in RPBE.", "r²SCAN+rVV10": 0.0, "optB88-vdW": 0.0, "RPBE": 0.0}, {"member": "[RhCl(CO)2]2", "note": "At 250 °C rev-vdW-DF2 favours solid RhO2 after O2, by 0.34 eV an atom; and RhO2 after CH3OH, by 0.20 eV an atom. The model keeps such atoms on top, for another dose to remove, so a real film may be less pure, or that solid. The precursor's carbon has no sink in the model's main runs, so any that stays shuts the face, and limits the growth by assumption. A lack of deposition by the precursor alone, or a window's upper end, is therefore no sign that it's stable. In the other limit, if its carbon can also become graphite with no barrier, which may be too easy, the precursor alone first goes on depositing at 250 °C in rev-vdW-DF2. RhCl3 (which is assumed to be as volatile as RhI3) or RhO2 leaves as fast as its vapour pressure in the model allows at 475 to 650 °C in rev-vdW-DF2; 550 to 650 °C in r²SCAN+rVV10; 525 to 650 °C in optB88-vdW; 350 to 400 °C in RPBE. That rate is an upper bound, and the pressure can be several powers of ten off, so any etching, onset or end of growth there is unsure. At 225 °C in rev-vdW-DF2; 275 to 300 °C in r²SCAN+rVV10; 225 to 250 °C in optB88-vdW the face grows under a layer of RhCl3*, whose volatility is assumed and whose size is rough, so that growth may be false.", "RPBE": 0.0}, {"member": "[RhCl(PF3)2]2", "note": "RhCl3 (which is assumed to be as volatile as RhI3) or RhO2 leaves as fast as its vapour pressure in the model allows at 550 to 625 °C in r²SCAN+rVV10; 525 °C in optB88-vdW; 350 to 400 °C in RPBE. That rate is an upper bound, and the pressure can be several powers of ten off, so any etching, onset or end of growth there is unsure. Up to 400 °C the film is etched as RhO2 in only some functionals (375 to 400 °C in RPBE), so that may be their error. At 375 °C that gas's vapour pressure is about 1e-17 Pa in rev-vdW-DF2, 1e-23 Pa in r²SCAN+rVV10, 1e-18 Pa in optB88-vdW and 1e-5 Pa in RPBE.", "rev-vdW-DF2": 0.0, "r²SCAN+rVV10": 0.0, "optB88-vdW": 0.0, "RPBE": 0.0}]}]}